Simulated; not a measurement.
{"series": "Thermal ALD on Mo(110) with (CH3)2NNH2", "what_changes": "the metal's precursor", "about": "These values are gathered from the members' own records, and the series may have further members that aren't given here. A pair of members is compared in the methods that have both. The methods disagree on it if two put it in opposite orders, each by more than any stated margin, and it's otherwise too close to tell if one is within that margin. Signs are counted likewise. A percentage is null where the mean size is within the margin. Agreement between methods doesn't show that they're right.", "quantities": [{"quantity": "the lowest temperature at which the film grows, limited or not, in K", "methods_and_checks": ["Our own mean-field simulations of thermal ALD on one face of the film, every 25 °C from 50 to 650 °C, with rate constants from plane-wave DFT: rev-vdW-DF2's structures and vibrations, and each functional's single points. Doses are 10 Pa of the precursor for 2 s and 100 Pa of each co-reactant for 10 s. optB88-vdW is close kin to rev-vdW-DF2, and RPBE has no dispersion, which can give a molecule a false barrier to landing. The model has only the film's own surface and buries free carbon only where a quantity says so, so it can miss the decomposition that ends a real window. It assumes that by-products never return, so that an uphill cycle can run, that a dose of Si or B limits itself, and that just one layer of a compound film can react in a cycle, and mixes freely. It also assumes that H and a co-reactant's own species don't crowd the precursor's, though in DFT's layers they do. Many windows rest on that, so a note gives rev-vdW-DF2's value with shared crowding where it differs. Each cycle has its own list of steps, whose choice can change a carbon-bearing precursor's growth hundreds of times, and decide whether there is any. A full layer can jam, since a step's products need their whole size in it, which can give a false lack of growth. Growth can be very sensitive to those sizes: making one residue 7% smaller cut one cycle's a hundredfold, and giving fragments that differ only in H their own sizes, in place of one, moved some onsets by over 200 K, in several functionals alike. Growth counts as the film's where it's near its composition, the precursor doesn't go on depositing with its residues, and no one foreign solid stays favoured, with over one atom a nm² of its foreign elements on the face, through all the doses (in unlimited growth, the precursor's) of the last cycle, or of most of the last ones where they swing. One usually is after some dose, so a real film may be impure. Growth doesn't count as self-limited where a longer dose of the precursor, or of a co-reactant with Al or Zn, was found to raise the deposit steeply, to several layers. All four functionals put every checked deposition from a halide, a carbonyl or RuO4 too far uphill, by about half of its enthalpy's mean size, so a lack of growth, or etching, may be false even where they agree. This model missed our pass mark against published processes (70% of each outcome right, and temperatures within 50 K, better than guessing their median and 75% in order). So did an earlier version, whose cases guided its changes. It ran at its own doses, on flat faces, and is fitted to no case, but wasn't built blind to any. Growth counted, self-limited or not, at any temperature that the paper tried, unless one foreign solid stayed favoured. The figures are rev-vdW-DF2's. Its new cases are too few for a pass. Of 6 processes that grew the metal, it grew it in 3, but all of those are just old cases with one more dose. In 6 that grew an oxide or a nitride, it grew no metal, but nothing else either. For 7 precursors, its temperatures of decomposition were a mean 219 K from the published ones (42% of the absolute temperature; +162 K with its sign), or 120 K (23%; +40 K) if their carbon can become graphite, against 85 K for guessing their median. Many of the published ones are only upper bounds, and one is disputed. On the old cases, which are no test of the changes, it grew the metal in 19 of the 24 that did (RPBE in 4, and rev-vdW-DF2 in 2 if every adsorbate crowds every other), and wrongly in 3 of the 11 that didn't. It was off by 78 K (16%; +58 K) in 18 lowest reported temperatures of growth, against 47 K for guessing, and by 267 K (50%; +255 K) in 8 of decomposition, or 126 K (24%; +37 K) with graphite, against 86 K. Temperatures outside 50 to 650 °C count as those ends, and without graphite 9 of the 15 precursors didn't decompose below 650 °C. Most of the processes that grew the metal burn the ligands of Ru, Rh or Ir, and none confirms the model's growth from a chloride, or of a silicide or an aluminide. The model also missed our pass mark on published processes for Co, Cu, Ni, Pt, W and four nitrides, with no silicide or aluminide among them. They were listed beforehand, but the model was then changed after runs on closely related cycles, and a few weren't calculated. In rev-vdW-DF2 it grew the metal in 13 of 15 that did (7 if every adsorbate crowds every other, and 4 in RPBE), though two of those were only a Cu precursor's own decomposition. The count stayed at 13 until more of nitrogen's steps were added, which made it 14, but that came after these results had been seen, so the gain is no test. It grew the metal in just 2 of 12 more that had been set aside as poorer tests. It grew a conducting nitride in 2 of 10 that did, and only from 450 °C. Of 28 that gave an oxide, another nitride or nothing, it wrongly grew the conductor in 11 (4 with that crowding), and nothing in 14. With O₂ or O₃ as the only co-reactant, all 12 processes of Co, Cu, Ni and W really gave oxides, but it gave the metal in 7. It was off by a mean 122 K (23% of the absolute temperature; +89 K with its sign) in 11 lowest reported temperatures of growth, most of all on the nitrides, against 79 K for guessing their median. In 11 temperatures of decomposition, many only bounds and none on Cu or Ni, it was off by 264 K (51%; +264 K), or 135 K (26%; +84 K) with graphite, against 66 K. Those figures count as 650 °C the 2 that didn't grow below that, and the 7 that didn't decompose (1 with graphite)."], "members": [{"member": "Mo((CH3)3CN)2(N(CH3)2)2", "note": "None up to 923 K in rev-vdW-DF2, r²SCAN+rVV10, optB88-vdW and RPBE. The precursor's carbon has no sink in the model's main runs, so any that stays shuts the face, and limits the growth by assumption. A lack of deposition by the precursor alone, or a window's upper end, is therefore no sign that it's stable. In the other limit, if its carbon can also become graphite with no barrier, which may be too easy, the precursor alone first goes on depositing at 550 °C in rev-vdW-DF2. Only bare C atoms and chains become graphite, so any other fragments can jam the face, and delay that by over 100 K. Near or below the simulated amounts of C*, DFT's layers rebuild the face or react, so their saturation is unsure, and a real face may go on reacting."}, {"member": "Mo((CH3)3CN)2Cl2", "note": "None up to 923 K in rev-vdW-DF2, r²SCAN+rVV10, optB88-vdW and RPBE. The precursor's carbon has no sink in the model's main runs, so any that stays shuts the face, and limits the growth by assumption. A lack of deposition by the precursor alone, or a window's upper end, is therefore no sign that it's stable. In the other limit, if its carbon can also become graphite with no barrier, which may be too easy, the precursor alone first goes on depositing at 625 °C in rev-vdW-DF2. Only bare C atoms and chains become graphite, so any other fragments can jam the face, and delay that by over 100 K."}, {"member": "Mo(C6H6)(CO)3", "note": "None up to 923 K in rev-vdW-DF2, r²SCAN+rVV10, optB88-vdW and RPBE. In optB88-vdW it may lie at a temperature above 673 K whose equations couldn't be integrated. The cycles already deposit from 373 K in RPBE (solid C), and only the favouring of that solid keeps this from counting. How much of it would form wasn't calculated. The precursor's carbon has no sink in the model's main runs, so any that stays shuts the face, and limits the growth by assumption. A lack of deposition by the precursor alone, or a window's upper end, is therefore no sign that it's stable. In the other limit, if its carbon can also become graphite with no barrier, which may be too easy, the precursor alone first goes on depositing at 225 °C in rev-vdW-DF2. Only bare C atoms and chains become graphite, so any other fragments can jam the face, and delay that by over 100 K. Growth counts as self-limited at 425 °C in RPBE, though it's unlimited at a lower temperature. Only thresholds tell the two apart, so it may still rise in step with the dose."}, {"member": "Mo(C6H6)2", "note": "None up to 923 K in rev-vdW-DF2, r²SCAN+rVV10, optB88-vdW and RPBE. The precursor's carbon has no sink in the model's main runs, so any that stays shuts the face, and limits the growth by assumption. A lack of deposition by the precursor alone, or a window's upper end, is therefore no sign that it's stable. In the other limit, if its carbon can also become graphite with no barrier, which may be too easy, the precursor alone first goes on depositing at 150 °C in rev-vdW-DF2. Only bare C atoms and chains become graphite, so any other fragments can jam the face, and delay that by over 100 K."}, {"member": "Mo(CH2CHCH2)4", "note": "None up to 923 K in rev-vdW-DF2, r²SCAN+rVV10, optB88-vdW and RPBE. As the precursor lands, a ligand already lets go of much of its hold on the metal, so its binding includes that, and its first barriers aren't those of the whole molecule. Whether a search finds such a form is partly chance, and can make similar precursors' binding differ by over 2 eV. The precursor's carbon has no sink in the model's main runs, so any that stays shuts the face, and limits the growth by assumption. A lack of deposition by the precursor alone, or a window's upper end, is therefore no sign that it's stable. In the other limit, if its carbon can also become graphite with no barrier, which may be too easy, the precursor alone first goes on depositing at 225 °C in rev-vdW-DF2. Only bare C atoms and chains become graphite, so any other fragments can jam the face, and delay that by over 100 K. Near or below the simulated amounts of C*, DFT's layers rebuild the face or react, so their saturation is unsure, and a real face may go on reacting."}, {"member": "Mo(CH2CHCH2)Cp(CO)2", "note": "None up to 923 K in rev-vdW-DF2, r²SCAN+rVV10, optB88-vdW and RPBE. As the precursor lands, a ligand already lets go of much of its hold on the metal, so its binding includes that, and its first barriers aren't those of the whole molecule. Whether a search finds such a form is partly chance, and can make similar precursors' binding differ by over 2 eV. The precursor's carbon has no sink in the model's main runs, so any that stays shuts the face, and limits the growth by assumption. A lack of deposition by the precursor alone, or a window's upper end, is therefore no sign that it's stable. In the other limit, if its carbon can also become graphite with no barrier, which may be too easy, the precursor alone first goes on depositing at 525 °C in rev-vdW-DF2. Only bare C atoms and chains become graphite, so any other fragments can jam the face, and delay that by over 100 K."}, {"member": "Mo(CH2CHCHCH2)3", "note": "None up to 923 K in rev-vdW-DF2, r²SCAN+rVV10, optB88-vdW and RPBE. As the precursor lands, a ligand already lets go of much of its hold on the metal, so its binding includes that, and its first barriers aren't those of the whole molecule. Whether a search finds such a form is partly chance, and can make similar precursors' binding differ by over 2 eV. The precursor's carbon has no sink in the model's main runs, so any that stays shuts the face, and limits the growth by assumption. A lack of deposition by the precursor alone, or a window's upper end, is therefore no sign that it's stable. In the other limit, if its carbon can also become graphite with no barrier, which may be too easy, the precursor alone first goes on depositing at 125 °C in rev-vdW-DF2. Only bare C atoms and chains become graphite, so any other fragments can jam the face, and delay that by over 100 K."}, {"member": "Mo(CO)6", "note": "None up to 923 K in rev-vdW-DF2, r²SCAN+rVV10, optB88-vdW and RPBE. How much of it would form wasn't calculated. The precursor's carbon has no sink in the model's main runs, so any that stays shuts the face, and limits the growth by assumption. A lack of deposition by the precursor alone, or a window's upper end, is therefore no sign that it's stable. In the other limit, if its carbon can also become graphite with no barrier, which may be too easy, the precursor alone first goes on depositing at 125 °C in rev-vdW-DF2. Only bare C atoms and chains become graphite, so any other fragments can jam the face, and delay that by over 100 K. Near or below the simulated amounts of N*, DFT's layers rebuild the face or react, so their saturation is unsure, and a real face may go on reacting."}, {"member": "Mo(N(CH3)2)4", "note": "None up to 923 K in rev-vdW-DF2, r²SCAN+rVV10, optB88-vdW and RPBE. The precursor's carbon has no sink in the model's main runs, so any that stays shuts the face, and limits the growth by assumption. A lack of deposition by the precursor alone, or a window's upper end, is therefore no sign that it's stable. In the other limit, if its carbon can also become graphite with no barrier, which may be too easy, the precursor alone first goes on depositing at 525 °C in rev-vdW-DF2. Only bare C atoms and chains become graphite, so any other fragments can jam the face, and delay that by over 100 K. Near or below the simulated amounts of C*, DFT's layers rebuild the face or react, so their saturation is unsure, and a real face may go on reacting."}, {"member": "Mo(PF3)6", "note": "None up to 923 K in rev-vdW-DF2, r²SCAN+rVV10, optB88-vdW and RPBE. Near or below the simulated amounts of C*, DFT's layers rebuild the face or react, so their saturation is unsure, and a real face may go on reacting."}, {"member": "Mo(PhEt)2", "note": "None up to 923 K in rev-vdW-DF2, r²SCAN+rVV10, optB88-vdW and RPBE. The precursor's carbon has no sink in the model's main runs, so any that stays shuts the face, and limits the growth by assumption. A lack of deposition by the precursor alone, or a window's upper end, is therefore no sign that it's stable. In the other limit, if its carbon can also become graphite with no barrier, which may be too easy, the precursor alone first goes on depositing at 200 °C in rev-vdW-DF2. Only bare C atoms and chains become graphite, so any other fragments can jam the face, and delay that by over 100 K. Near or below the simulated amounts of C*, DFT's layers rebuild the face or react, so their saturation is unsure, and a real face may go on reacting."}, {"member": "Mo(PhMe)2", "note": "None up to 923 K in rev-vdW-DF2, r²SCAN+rVV10, optB88-vdW and RPBE. The precursor's carbon has no sink in the model's main runs, so any that stays shuts the face, and limits the growth by assumption. A lack of deposition by the precursor alone, or a window's upper end, is therefore no sign that it's stable. In the other limit, if its carbon can also become graphite with no barrier, which may be too easy, the precursor alone first goes on depositing at 100 °C in rev-vdW-DF2. Only bare C atoms and chains become graphite, so any other fragments can jam the face, and delay that by over 100 K."}, {"member": "Mo(acac)3", "note": "None up to 923 K in rev-vdW-DF2, r²SCAN+rVV10, optB88-vdW and RPBE. As the precursor lands, a ligand already lets go of much of its hold on the metal, so its binding includes that, and its first barriers aren't those of the whole molecule. Whether a search finds such a form is partly chance, and can make similar precursors' binding differ by over 2 eV. The precursor's carbon has no sink in the model's main runs, so any that stays shuts the face, and limits the growth by assumption. A lack of deposition by the precursor alone, or a window's upper end, is therefore no sign that it's stable. In the other limit, if its carbon can also become graphite with no barrier, which may be too easy, the precursor alone first goes on depositing at 625 °C in rev-vdW-DF2. Only bare C atoms and chains become graphite, so any other fragments can jam the face, and delay that by over 100 K."}, {"member": "MoBr4", "note": "None up to 923 K in rev-vdW-DF2, r²SCAN+rVV10, optB88-vdW and RPBE. With shared crowding, 723 K. The cycles already deposit from 748 K in rev-vdW-DF2 (solid C) and 873 K in RPBE (solid C), and only the favouring of that solid keeps this from counting. How much of it would form wasn't calculated. Up to 400 °C the film is etched as MoBr3 in only some functionals (375 to 400 °C in RPBE), so that may be their error. At 375 °C that gas's vapour pressure is about 1e-4 Pa in rev-vdW-DF2, 1e-6 Pa in r²SCAN+rVV10, 1e-5 Pa in optB88-vdW and 1e7 Pa in RPBE."}, {"member": "MoCl4", "note": "None up to 923 K in rev-vdW-DF2, r²SCAN+rVV10, optB88-vdW and RPBE. Up to 400 °C the film is etched as MoCl3 in only some functionals (375 to 400 °C in RPBE), so that may be their error. At 375 °C that gas's vapour pressure is about 1e-4 Pa in rev-vdW-DF2, 1e-5 Pa in r²SCAN+rVV10, 1e-5 Pa in optB88-vdW and 1e8 Pa in RPBE."}, {"member": "MoCl5", "note": "None up to 923 K in rev-vdW-DF2, r²SCAN+rVV10, optB88-vdW and RPBE. MoCl4 leaves as fast as its vapour pressure in the model allows at 50 °C in optB88-vdW. That rate is an upper bound, and the pressure can be several powers of ten off, so any etching, onset or end of growth there is unsure. Up to 400 °C the film is etched as MoCl4 in only some functionals (400 °C in RPBE), so that may be their error."}, {"member": "MoCp(CO)2(NO)", "note": "None up to 923 K in rev-vdW-DF2, r²SCAN+rVV10, optB88-vdW and RPBE. The precursor's carbon has no sink in the model's main runs, so any that stays shuts the face, and limits the growth by assumption. A lack of deposition by the precursor alone, or a window's upper end, is therefore no sign that it's stable. In the other limit, if its carbon can also become graphite with no barrier, which may be too easy, the precursor alone first goes on depositing at 575 °C in rev-vdW-DF2. Only bare C atoms and chains become graphite, so any other fragments can jam the face, and delay that by over 100 K."}, {"member": "MoCp2Cl2", "note": "None up to 923 K in rev-vdW-DF2, r²SCAN+rVV10, optB88-vdW and RPBE. As the precursor lands, a ligand already lets go of much of its hold on the metal, so its binding includes that, and its first barriers aren't those of the whole molecule. Whether a search finds such a form is partly chance, and can make similar precursors' binding differ by over 2 eV. The precursor's carbon has no sink in the model's main runs, so any that stays shuts the face, and limits the growth by assumption. A lack of deposition by the precursor alone, or a window's upper end, is therefore no sign that it's stable. In the other limit, if its carbon can also become graphite with no barrier, which may be too easy, the precursor alone first goes on depositing at 400 °C in rev-vdW-DF2. Only bare C atoms and chains become graphite, so any other fragments can jam the face, and delay that by over 100 K."}, {"member": "MoF5", "note": "None up to 923 K in rev-vdW-DF2 and RPBE. MoF4 leaves as fast as its vapour pressure in the model allows at 100 °C in rev-vdW-DF2; 175 to 225 °C in r²SCAN+rVV10; 150 to 175 °C in optB88-vdW. That rate is an upper bound, and the pressure can be several powers of ten off, so any etching, onset or end of growth there is unsure. Up to 400 °C the film is etched as MoF4 in only some functionals (375 to 400 °C in RPBE), so that may be their error.", "r²SCAN+rVV10": 448.0, "optB88-vdW": 423.0}, {"member": "MoF6", "note": "None up to 923 K in rev-vdW-DF2, r²SCAN+rVV10, optB88-vdW and RPBE."}, {"member": "MoH2(EtCp)2", "note": "None up to 923 K in rev-vdW-DF2, r²SCAN+rVV10, optB88-vdW and RPBE. As the precursor lands, a ligand already lets go of much of its hold on the metal, so its binding includes that, and its first barriers aren't those of the whole molecule. Whether a search finds such a form is partly chance, and can make similar precursors' binding differ by over 2 eV. The precursor's carbon has no sink in the model's main runs, so any that stays shuts the face, and limits the growth by assumption. A lack of deposition by the precursor alone, or a window's upper end, is therefore no sign that it's stable. In the other limit, if its carbon can also become graphite with no barrier, which may be too easy, the precursor alone first goes on depositing at 200 °C in rev-vdW-DF2. Only bare C atoms and chains become graphite, so any other fragments can jam the face, and delay that by over 100 K."}, {"member": "MoH2Cp2", "note": "None up to 923 K in rev-vdW-DF2, r²SCAN+rVV10, optB88-vdW and RPBE. As the precursor lands, a ligand already lets go of much of its hold on the metal, so its binding includes that, and its first barriers aren't those of the whole molecule. Whether a search finds such a form is partly chance, and can make similar precursors' binding differ by over 2 eV. The precursor's carbon has no sink in the model's main runs, so any that stays shuts the face, and limits the growth by assumption. A lack of deposition by the precursor alone, or a window's upper end, is therefore no sign that it's stable. In the other limit, if its carbon can also become graphite with no barrier, which may be too easy, the precursor alone first goes on depositing at 75 °C in rev-vdW-DF2. Only bare C atoms and chains become graphite, so any other fragments can jam the face, and delay that by over 100 K."}, {"member": "MoHCp(CO)3", "note": "None up to 923 K in rev-vdW-DF2, r²SCAN+rVV10, optB88-vdW and RPBE. The precursor's carbon has no sink in the model's main runs, so any that stays shuts the face, and limits the growth by assumption. A lack of deposition by the precursor alone, or a window's upper end, is therefore no sign that it's stable. In the other limit, if its carbon can also become graphite with no barrier, which may be too easy, the precursor alone first goes on depositing at 250 °C in rev-vdW-DF2. Only bare C atoms and chains become graphite, so any other fragments can jam the face, and delay that by over 100 K."}, {"member": "MoI4", "note": "None up to 923 K in rev-vdW-DF2, r²SCAN+rVV10 and optB88-vdW. With shared crowding, 523 K. The cycles already deposit from 523 K in rev-vdW-DF2 (solid C), 648 K in r²SCAN+rVV10 (solid C) and 548 K in optB88-vdW (solid C), and only the favouring of that solid keeps this from counting. How much of it would form wasn't calculated. MoI3 leaves as fast as its vapour pressure in the model allows at 400 to 425 °C in rev-vdW-DF2; 425 to 525 °C in r²SCAN+rVV10; 425 to 450 °C in optB88-vdW. That rate is an upper bound, and the pressure can be several powers of ten off, so any etching, onset or end of growth there is unsure. In rev-vdW-DF2 MoI4's dose is over 10,000 times its vapour pressure at 50 to 75 °C, so it would probably just condense there. The model doesn't let it, so any growth there may be false.", "RPBE": 448.0}, {"member": "MoO2(acac)2", "note": "None up to 923 K in rev-vdW-DF2, r²SCAN+rVV10, optB88-vdW and RPBE. The precursor's carbon has no sink in the model's main runs, so any that stays shuts the face, and limits the growth by assumption. A lack of deposition by the precursor alone, or a window's upper end, is therefore no sign that it's stable. In the other limit, if its carbon can also become graphite with no barrier, which may be too easy, the precursor alone first goes on depositing at 625 °C in rev-vdW-DF2. Only bare C atoms and chains become graphite, so any other fragments can jam the face, and delay that by over 100 K."}, {"member": "MoO2Br2", "note": "None up to 923 K in rev-vdW-DF2, r²SCAN+rVV10, optB88-vdW and RPBE. Near or below the simulated amounts of O*, DFT's layers rebuild the face or react, so their saturation is unsure, and a real face may go on reacting."}, {"member": "MoO2Cl2", "note": "None up to 923 K in rev-vdW-DF2, r²SCAN+rVV10, optB88-vdW and RPBE. Near or below the simulated amounts of O*, DFT's layers rebuild the face or react, so their saturation is unsure, and a real face may go on reacting."}, {"member": "MoO2F2", "note": "None up to 923 K in rev-vdW-DF2, r²SCAN+rVV10, optB88-vdW and RPBE. Near or below the simulated amounts of O*, DFT's layers rebuild the face or react, so their saturation is unsure, and a real face may go on reacting."}, {"member": "MoO2I2", "note": "None up to 923 K in rev-vdW-DF2, r²SCAN+rVV10, optB88-vdW and RPBE. In rev-vdW-DF2 MoO2I2's dose is over 10,000 times its vapour pressure at 50 to 75 °C, so it would probably just condense there. The model doesn't let it, so any growth there may be false. Near or below the simulated amounts of O*, DFT's layers rebuild the face or react, so their saturation is unsure, and a real face may go on reacting."}, {"member": "MoOCl3", "note": "None up to 923 K in r²SCAN+rVV10 and RPBE. With shared crowding, 648 K. MoCl3 or MoCl4 or MoOCl2 leaves as fast as its vapour pressure in the model allows at 50 to 150 and 350 to 375 °C in optB88-vdW. That rate is an upper bound, and the pressure can be several powers of ten off, so any etching, onset or end of growth there is unsure. Growth counts as self-limited at 550 to 650 °C in rev-vdW-DF2, though it's unlimited at a lower temperature. Only thresholds tell the two apart, so it may still rise in step with the dose. Up to 400 °C the film is etched as MoCl4 in only some functionals (375 to 400 °C in RPBE), so that may be their error. Up to 400 °C the film is etched as MoO2Cl2 in only some functionals (325 to 350 °C in RPBE), so that may be their error. Near or below the simulated amounts of O*, DFT's layers rebuild the face or react, so their saturation is unsure, and a real face may go on reacting.", "rev-vdW-DF2": 673.0, "optB88-vdW": 773.0}, {"member": "MoOCl4", "note": "None up to 923 K in rev-vdW-DF2, r²SCAN+rVV10, optB88-vdW and RPBE. Near or below the simulated amounts of O*, DFT's layers rebuild the face or react, so their saturation is unsure, and a real face may go on reacting."}, {"member": "MoOF4", "note": "None up to 923 K in rev-vdW-DF2, r²SCAN+rVV10, optB88-vdW and RPBE. Up to 400 °C the film is etched as MoF4 in only some functionals (400 °C in RPBE), so that may be their error. Near or below the simulated amounts of O*, DFT's layers rebuild the face or react, so their saturation is unsure, and a real face may go on reacting."}]}, {"quantity": "the lowest temperature at which the precursor by itself goes on depositing its metal, or a carbide, nitride, oxide or phosphide of it, in K", "methods_and_checks": ["Our own mean-field simulations of thermal ALD on one face of the film, every 25 °C from 50 to 650 °C, with rate constants from plane-wave DFT: rev-vdW-DF2's structures and vibrations, and each functional's single points. Doses are 10 Pa of the precursor for 2 s and 100 Pa of each co-reactant for 10 s. optB88-vdW is close kin to rev-vdW-DF2, and RPBE has no dispersion, which can give a molecule a false barrier to landing. The model has only the film's own surface and buries free carbon only where a quantity says so, so it can miss the decomposition that ends a real window. It assumes that by-products never return, so that an uphill cycle can run, that a dose of Si or B limits itself, and that just one layer of a compound film can react in a cycle, and mixes freely. It also assumes that H and a co-reactant's own species don't crowd the precursor's, though in DFT's layers they do. Many windows rest on that, so a note gives rev-vdW-DF2's value with shared crowding where it differs. Each cycle has its own list of steps, whose choice can change a carbon-bearing precursor's growth hundreds of times, and decide whether there is any. A full layer can jam, since a step's products need their whole size in it, which can give a false lack of growth. Growth can be very sensitive to those sizes: making one residue 7% smaller cut one cycle's a hundredfold, and giving fragments that differ only in H their own sizes, in place of one, moved some onsets by over 200 K, in several functionals alike. Growth counts as the film's where it's near its composition, the precursor doesn't go on depositing with its residues, and no one foreign solid stays favoured, with over one atom a nm² of its foreign elements on the face, through all the doses (in unlimited growth, the precursor's) of the last cycle, or of most of the last ones where they swing. One usually is after some dose, so a real film may be impure. Growth doesn't count as self-limited where a longer dose of the precursor, or of a co-reactant with Al or Zn, was found to raise the deposit steeply, to several layers. All four functionals put every checked deposition from a halide, a carbonyl or RuO4 too far uphill, by about half of its enthalpy's mean size, so a lack of growth, or etching, may be false even where they agree. This model missed our pass mark against published processes (70% of each outcome right, and temperatures within 50 K, better than guessing their median and 75% in order). So did an earlier version, whose cases guided its changes. It ran at its own doses, on flat faces, and is fitted to no case, but wasn't built blind to any. Growth counted, self-limited or not, at any temperature that the paper tried, unless one foreign solid stayed favoured. The figures are rev-vdW-DF2's. Its new cases are too few for a pass. Of 6 processes that grew the metal, it grew it in 3, but all of those are just old cases with one more dose. In 6 that grew an oxide or a nitride, it grew no metal, but nothing else either. For 7 precursors, its temperatures of decomposition were a mean 219 K from the published ones (42% of the absolute temperature; +162 K with its sign), or 120 K (23%; +40 K) if their carbon can become graphite, against 85 K for guessing their median. Many of the published ones are only upper bounds, and one is disputed. On the old cases, which are no test of the changes, it grew the metal in 19 of the 24 that did (RPBE in 4, and rev-vdW-DF2 in 2 if every adsorbate crowds every other), and wrongly in 3 of the 11 that didn't. It was off by 78 K (16%; +58 K) in 18 lowest reported temperatures of growth, against 47 K for guessing, and by 267 K (50%; +255 K) in 8 of decomposition, or 126 K (24%; +37 K) with graphite, against 86 K. Temperatures outside 50 to 650 °C count as those ends, and without graphite 9 of the 15 precursors didn't decompose below 650 °C. Most of the processes that grew the metal burn the ligands of Ru, Rh or Ir, and none confirms the model's growth from a chloride, or of a silicide or an aluminide. The model also missed our pass mark on published processes for Co, Cu, Ni, Pt, W and four nitrides, with no silicide or aluminide among them. They were listed beforehand, but the model was then changed after runs on closely related cycles, and a few weren't calculated. In rev-vdW-DF2 it grew the metal in 13 of 15 that did (7 if every adsorbate crowds every other, and 4 in RPBE), though two of those were only a Cu precursor's own decomposition. The count stayed at 13 until more of nitrogen's steps were added, which made it 14, but that came after these results had been seen, so the gain is no test. It grew the metal in just 2 of 12 more that had been set aside as poorer tests. It grew a conducting nitride in 2 of 10 that did, and only from 450 °C. Of 28 that gave an oxide, another nitride or nothing, it wrongly grew the conductor in 11 (4 with that crowding), and nothing in 14. With O₂ or O₃ as the only co-reactant, all 12 processes of Co, Cu, Ni and W really gave oxides, but it gave the metal in 7. It was off by a mean 122 K (23% of the absolute temperature; +89 K with its sign) in 11 lowest reported temperatures of growth, most of all on the nitrides, against 79 K for guessing their median. In 11 temperatures of decomposition, many only bounds and none on Cu or Ni, it was off by 264 K (51%; +264 K), or 135 K (26%; +84 K) with graphite, against 66 K. Those figures count as 650 °C the 2 that didn't grow below that, and the 7 that didn't decompose (1 with graphite)."], "members": [{"member": "Mo((CH3)3CN)2(N(CH3)2)2", "note": "No temperature can be given in rev-vdW-DF2, r²SCAN+rVV10, optB88-vdW and RPBE. The precursor's carbon has no sink in the model's main runs, so any that stays shuts the face, and limits the growth by assumption. A lack of deposition by the precursor alone, or a window's upper end, is therefore no sign that it's stable. In the other limit, if its carbon can also become graphite with no barrier, which may be too easy, the precursor alone first goes on depositing at 550 °C in rev-vdW-DF2. Only bare C atoms and chains become graphite, so any other fragments can jam the face, and delay that by over 100 K. Near or below the simulated amounts of C*, DFT's layers rebuild the face or react, so their saturation is unsure, and a real face may go on reacting."}, {"member": "Mo((CH3)3CN)2Cl2", "note": "No temperature can be given in rev-vdW-DF2, r²SCAN+rVV10, optB88-vdW and RPBE. The precursor's carbon has no sink in the model's main runs, so any that stays shuts the face, and limits the growth by assumption. A lack of deposition by the precursor alone, or a window's upper end, is therefore no sign that it's stable. In the other limit, if its carbon can also become graphite with no barrier, which may be too easy, the precursor alone first goes on depositing at 625 °C in rev-vdW-DF2. Only bare C atoms and chains become graphite, so any other fragments can jam the face, and delay that by over 100 K."}, {"member": "Mo(C6H6)(CO)3", "note": "The precursor's carbon has no sink in the model's main runs, so any that stays shuts the face, and limits the growth by assumption. A lack of deposition by the precursor alone, or a window's upper end, is therefore no sign that it's stable. In the other limit, if its carbon can also become graphite with no barrier, which may be too easy, the precursor alone first goes on depositing at 225 °C in rev-vdW-DF2. Only bare C atoms and chains become graphite, so any other fragments can jam the face, and delay that by over 100 K.", "rev-vdW-DF2": 648.0, "optB88-vdW": 523.0, "RPBE": 398.0}, {"member": "Mo(C6H6)2", "note": "Perhaps lower in RPBE. The precursor's carbon has no sink in the model's main runs, so any that stays shuts the face, and limits the growth by assumption. A lack of deposition by the precursor alone, or a window's upper end, is therefore no sign that it's stable. In the other limit, if its carbon can also become graphite with no barrier, which may be too easy, the precursor alone first goes on depositing at 150 °C in rev-vdW-DF2. Only bare C atoms and chains become graphite, so any other fragments can jam the face, and delay that by over 100 K."}, {"member": "Mo(CH2CHCH2)4", "note": "No temperature can be given in rev-vdW-DF2, r²SCAN+rVV10, optB88-vdW and RPBE. As the precursor lands, a ligand already lets go of much of its hold on the metal, so its binding includes that, and its first barriers aren't those of the whole molecule. Whether a search finds such a form is partly chance, and can make similar precursors' binding differ by over 2 eV. The precursor's carbon has no sink in the model's main runs, so any that stays shuts the face, and limits the growth by assumption. A lack of deposition by the precursor alone, or a window's upper end, is therefore no sign that it's stable. In the other limit, if its carbon can also become graphite with no barrier, which may be too easy, the precursor alone first goes on depositing at 225 °C in rev-vdW-DF2. Only bare C atoms and chains become graphite, so any other fragments can jam the face, and delay that by over 100 K. Near or below the simulated amounts of C*, DFT's layers rebuild the face or react, so their saturation is unsure, and a real face may go on reacting."}, {"member": "Mo(CH2CHCH2)Cp(CO)2", "note": "No temperature can be given in rev-vdW-DF2, r²SCAN+rVV10, optB88-vdW and RPBE. As the precursor lands, a ligand already lets go of much of its hold on the metal, so its binding includes that, and its first barriers aren't those of the whole molecule. Whether a search finds such a form is partly chance, and can make similar precursors' binding differ by over 2 eV. The precursor's carbon has no sink in the model's main runs, so any that stays shuts the face, and limits the growth by assumption. A lack of deposition by the precursor alone, or a window's upper end, is therefore no sign that it's stable. In the other limit, if its carbon can also become graphite with no barrier, which may be too easy, the precursor alone first goes on depositing at 525 °C in rev-vdW-DF2. Only bare C atoms and chains become graphite, so any other fragments can jam the face, and delay that by over 100 K."}, {"member": "Mo(CH2CHCHCH2)3", "note": "No temperature can be given in rev-vdW-DF2, r²SCAN+rVV10, optB88-vdW and RPBE. As the precursor lands, a ligand already lets go of much of its hold on the metal, so its binding includes that, and its first barriers aren't those of the whole molecule. Whether a search finds such a form is partly chance, and can make similar precursors' binding differ by over 2 eV. The precursor's carbon has no sink in the model's main runs, so any that stays shuts the face, and limits the growth by assumption. A lack of deposition by the precursor alone, or a window's upper end, is therefore no sign that it's stable. In the other limit, if its carbon can also become graphite with no barrier, which may be too easy, the precursor alone first goes on depositing at 125 °C in rev-vdW-DF2. Only bare C atoms and chains become graphite, so any other fragments can jam the face, and delay that by over 100 K."}, {"member": "Mo(CO)6", "note": "Perhaps lower in RPBE. The precursor's carbon has no sink in the model's main runs, so any that stays shuts the face, and limits the growth by assumption. A lack of deposition by the precursor alone, or a window's upper end, is therefore no sign that it's stable. In the other limit, if its carbon can also become graphite with no barrier, which may be too easy, the precursor alone first goes on depositing at 125 °C in rev-vdW-DF2. Only bare C atoms and chains become graphite, so any other fragments can jam the face, and delay that by over 100 K.", "rev-vdW-DF2": 398.0, "r²SCAN+rVV10": 423.0, "optB88-vdW": 398.0}, {"member": "Mo(N(CH3)2)4", "note": "No temperature can be given in rev-vdW-DF2, r²SCAN+rVV10, optB88-vdW and RPBE. The precursor's carbon has no sink in the model's main runs, so any that stays shuts the face, and limits the growth by assumption. A lack of deposition by the precursor alone, or a window's upper end, is therefore no sign that it's stable. In the other limit, if its carbon can also become graphite with no barrier, which may be too easy, the precursor alone first goes on depositing at 525 °C in rev-vdW-DF2. Only bare C atoms and chains become graphite, so any other fragments can jam the face, and delay that by over 100 K. Near or below the simulated amounts of C*, DFT's layers rebuild the face or react, so their saturation is unsure, and a real face may go on reacting."}, {"member": "Mo(PF3)6", "note": "None up to 923 K in rev-vdW-DF2, r²SCAN+rVV10, optB88-vdW and RPBE."}, {"member": "Mo(PhEt)2", "note": "No temperature can be given in r²SCAN+rVV10 and RPBE. With shared crowding, 873 K. The precursor's carbon has no sink in the model's main runs, so any that stays shuts the face, and limits the growth by assumption. A lack of deposition by the precursor alone, or a window's upper end, is therefore no sign that it's stable. In the other limit, if its carbon can also become graphite with no barrier, which may be too easy, the precursor alone first goes on depositing at 200 °C in rev-vdW-DF2. Only bare C atoms and chains become graphite, so any other fragments can jam the face, and delay that by over 100 K. Near or below the simulated amounts of C*, DFT's layers rebuild the face or react, so their saturation is unsure, and a real face may go on reacting.", "rev-vdW-DF2": 923.0, "optB88-vdW": 898.0}, {"member": "Mo(PhMe)2", "note": "No temperature can be given in rev-vdW-DF2, r²SCAN+rVV10, optB88-vdW and RPBE. The precursor's carbon has no sink in the model's main runs, so any that stays shuts the face, and limits the growth by assumption. A lack of deposition by the precursor alone, or a window's upper end, is therefore no sign that it's stable. In the other limit, if its carbon can also become graphite with no barrier, which may be too easy, the precursor alone first goes on depositing at 100 °C in rev-vdW-DF2. Only bare C atoms and chains become graphite, so any other fragments can jam the face, and delay that by over 100 K."}, {"member": "Mo(acac)3", "note": "No temperature can be given in rev-vdW-DF2, r²SCAN+rVV10, optB88-vdW and RPBE. As the precursor lands, a ligand already lets go of much of its hold on the metal, so its binding includes that, and its first barriers aren't those of the whole molecule. Whether a search finds such a form is partly chance, and can make similar precursors' binding differ by over 2 eV. The precursor's carbon has no sink in the model's main runs, so any that stays shuts the face, and limits the growth by assumption. A lack of deposition by the precursor alone, or a window's upper end, is therefore no sign that it's stable. In the other limit, if its carbon can also become graphite with no barrier, which may be too easy, the precursor alone first goes on depositing at 625 °C in rev-vdW-DF2. Only bare C atoms and chains become graphite, so any other fragments can jam the face, and delay that by over 100 K."}, {"member": "MoBr4", "note": "None up to 923 K in RPBE.", "rev-vdW-DF2": 723.0, "r²SCAN+rVV10": 823.0, "optB88-vdW": 748.0}, {"member": "MoCl4", "note": "None up to 923 K in rev-vdW-DF2, r²SCAN+rVV10, optB88-vdW and RPBE."}, {"member": "MoCl5", "note": "None up to 923 K in rev-vdW-DF2, r²SCAN+rVV10, optB88-vdW and RPBE. MoCl4 leaves as fast as its vapour pressure in the model allows at 50 °C in optB88-vdW. That rate is an upper bound, and the pressure can be several powers of ten off, so any etching, onset or end of growth there is unsure."}, {"member": "MoCp(CO)2(NO)", "note": "No temperature can be given in rev-vdW-DF2, r²SCAN+rVV10, optB88-vdW and RPBE. The precursor's carbon has no sink in the model's main runs, so any that stays shuts the face, and limits the growth by assumption. A lack of deposition by the precursor alone, or a window's upper end, is therefore no sign that it's stable. In the other limit, if its carbon can also become graphite with no barrier, which may be too easy, the precursor alone first goes on depositing at 575 °C in rev-vdW-DF2. Only bare C atoms and chains become graphite, so any other fragments can jam the face, and delay that by over 100 K."}, {"member": "MoCp2Cl2", "note": "No temperature can be given in rev-vdW-DF2, r²SCAN+rVV10, optB88-vdW and RPBE. As the precursor lands, a ligand already lets go of much of its hold on the metal, so its binding includes that, and its first barriers aren't those of the whole molecule. Whether a search finds such a form is partly chance, and can make similar precursors' binding differ by over 2 eV. The precursor's carbon has no sink in the model's main runs, so any that stays shuts the face, and limits the growth by assumption. A lack of deposition by the precursor alone, or a window's upper end, is therefore no sign that it's stable. In the other limit, if its carbon can also become graphite with no barrier, which may be too easy, the precursor alone first goes on depositing at 400 °C in rev-vdW-DF2. Only bare C atoms and chains become graphite, so any other fragments can jam the face, and delay that by over 100 K."}, {"member": "MoF5", "note": "None up to 923 K in rev-vdW-DF2 and RPBE. MoF4 leaves as fast as its vapour pressure in the model allows at 100 °C in rev-vdW-DF2; 175 to 225 °C in r²SCAN+rVV10; 150 to 175 °C in optB88-vdW. That rate is an upper bound, and the pressure can be several powers of ten off, so any etching, onset or end of growth there is unsure.", "r²SCAN+rVV10": 448.0, "optB88-vdW": 423.0}, {"member": "MoF6", "note": "None up to 923 K in rev-vdW-DF2, r²SCAN+rVV10, optB88-vdW and RPBE."}, {"member": "MoH2(EtCp)2", "note": "No temperature can be given in rev-vdW-DF2, r²SCAN+rVV10 and optB88-vdW. As the precursor lands, a ligand already lets go of much of its hold on the metal, so its binding includes that, and its first barriers aren't those of the whole molecule. Whether a search finds such a form is partly chance, and can make similar precursors' binding differ by over 2 eV. The precursor's carbon has no sink in the model's main runs, so any that stays shuts the face, and limits the growth by assumption. A lack of deposition by the precursor alone, or a window's upper end, is therefore no sign that it's stable. In the other limit, if its carbon can also become graphite with no barrier, which may be too easy, the precursor alone first goes on depositing at 200 °C in rev-vdW-DF2. Only bare C atoms and chains become graphite, so any other fragments can jam the face, and delay that by over 100 K.", "RPBE": 398.0}, {"member": "MoH2Cp2", "note": "No temperature can be given in rev-vdW-DF2, r²SCAN+rVV10, optB88-vdW and RPBE. As the precursor lands, a ligand already lets go of much of its hold on the metal, so its binding includes that, and its first barriers aren't those of the whole molecule. Whether a search finds such a form is partly chance, and can make similar precursors' binding differ by over 2 eV. The precursor's carbon has no sink in the model's main runs, so any that stays shuts the face, and limits the growth by assumption. A lack of deposition by the precursor alone, or a window's upper end, is therefore no sign that it's stable. In the other limit, if its carbon can also become graphite with no barrier, which may be too easy, the precursor alone first goes on depositing at 75 °C in rev-vdW-DF2. Only bare C atoms and chains become graphite, so any other fragments can jam the face, and delay that by over 100 K."}, {"member": "MoHCp(CO)3", "note": "No temperature can be given in rev-vdW-DF2, r²SCAN+rVV10 and optB88-vdW. The precursor's carbon has no sink in the model's main runs, so any that stays shuts the face, and limits the growth by assumption. A lack of deposition by the precursor alone, or a window's upper end, is therefore no sign that it's stable. In the other limit, if its carbon can also become graphite with no barrier, which may be too easy, the precursor alone first goes on depositing at 250 °C in rev-vdW-DF2. Only bare C atoms and chains become graphite, so any other fragments can jam the face, and delay that by over 100 K.", "RPBE": 523.0}, {"member": "MoI4", "note": "MoI3 leaves as fast as its vapour pressure in the model allows at 400 to 425 °C in rev-vdW-DF2; 425 to 525 °C in r²SCAN+rVV10; 425 to 450 °C in optB88-vdW. That rate is an upper bound, and the pressure can be several powers of ten off, so any etching, onset or end of growth there is unsure. In rev-vdW-DF2 MoI4's dose is over 10,000 times its vapour pressure at 50 to 75 °C, so it would probably just condense there. The model doesn't let it, so any growth there may be false.", "rev-vdW-DF2": 523.0, "optB88-vdW": 548.0, "RPBE": 448.0}, {"member": "MoO2(acac)2", "note": "No temperature can be given in rev-vdW-DF2, r²SCAN+rVV10, optB88-vdW and RPBE. The precursor's carbon has no sink in the model's main runs, so any that stays shuts the face, and limits the growth by assumption. A lack of deposition by the precursor alone, or a window's upper end, is therefore no sign that it's stable. In the other limit, if its carbon can also become graphite with no barrier, which may be too easy, the precursor alone first goes on depositing at 625 °C in rev-vdW-DF2. Only bare C atoms and chains become graphite, so any other fragments can jam the face, and delay that by over 100 K."}, {"member": "MoO2Br2", "note": "None up to 923 K in rev-vdW-DF2, r²SCAN+rVV10, optB88-vdW and RPBE. Near or below the simulated amounts of O*, DFT's layers rebuild the face or react, so their saturation is unsure, and a real face may go on reacting."}, {"member": "MoO2Cl2", "note": "None up to 923 K in rev-vdW-DF2, r²SCAN+rVV10, optB88-vdW and RPBE. Near or below the simulated amounts of O*, DFT's layers rebuild the face or react, so their saturation is unsure, and a real face may go on reacting."}, {"member": "MoO2F2", "note": "None up to 923 K in rev-vdW-DF2, r²SCAN+rVV10, optB88-vdW and RPBE. Near or below the simulated amounts of O*, DFT's layers rebuild the face or react, so their saturation is unsure, and a real face may go on reacting."}, {"member": "MoO2I2", "note": "None up to 923 K in rev-vdW-DF2, r²SCAN+rVV10, optB88-vdW and RPBE. In rev-vdW-DF2 MoO2I2's dose is over 10,000 times its vapour pressure at 50 to 75 °C, so it would probably just condense there. The model doesn't let it, so any growth there may be false. Near or below the simulated amounts of O*, DFT's layers rebuild the face or react, so their saturation is unsure, and a real face may go on reacting."}, {"member": "MoOCl3", "note": "None up to 923 K in r²SCAN+rVV10, optB88-vdW and RPBE. MoCl3 or MoCl4 or MoOCl2 leaves as fast as its vapour pressure in the model allows at 50 to 150 and 350 to 375 °C in optB88-vdW. That rate is an upper bound, and the pressure can be several powers of ten off, so any etching, onset or end of growth there is unsure. Near or below the simulated amounts of O*, DFT's layers rebuild the face or react, so their saturation is unsure, and a real face may go on reacting.", "rev-vdW-DF2": 648.0}, {"member": "MoOCl4", "note": "None up to 923 K in rev-vdW-DF2, r²SCAN+rVV10, optB88-vdW and RPBE. Near or below the simulated amounts of O*, DFT's layers rebuild the face or react, so their saturation is unsure, and a real face may go on reacting."}, {"member": "MoOF4", "note": "None up to 923 K in rev-vdW-DF2, r²SCAN+rVV10, optB88-vdW and RPBE. Near or below the simulated amounts of O*, DFT's layers rebuild the face or react, so their saturation is unsure, and a real face may go on reacting."}]}, {"quantity": "the lowest temperature at which one dose of the precursor by itself leaves a C atom a nm² in broken ligands, in K", "methods_and_checks": ["Our own mean-field simulations of thermal ALD on one face of the film, every 25 °C from 50 to 650 °C, with rate constants from plane-wave DFT: rev-vdW-DF2's structures and vibrations, and each functional's single points. Doses are 10 Pa of the precursor for 2 s and 100 Pa of each co-reactant for 10 s. optB88-vdW is close kin to rev-vdW-DF2, and RPBE has no dispersion, which can give a molecule a false barrier to landing. The model has only the film's own surface and buries free carbon only where a quantity says so, so it can miss the decomposition that ends a real window. It assumes that by-products never return, so that an uphill cycle can run, that a dose of Si or B limits itself, and that just one layer of a compound film can react in a cycle, and mixes freely. It also assumes that H and a co-reactant's own species don't crowd the precursor's, though in DFT's layers they do. Many windows rest on that, so a note gives rev-vdW-DF2's value with shared crowding where it differs. Each cycle has its own list of steps, whose choice can change a carbon-bearing precursor's growth hundreds of times, and decide whether there is any. A full layer can jam, since a step's products need their whole size in it, which can give a false lack of growth. Growth can be very sensitive to those sizes: making one residue 7% smaller cut one cycle's a hundredfold, and giving fragments that differ only in H their own sizes, in place of one, moved some onsets by over 200 K, in several functionals alike. Growth counts as the film's where it's near its composition, the precursor doesn't go on depositing with its residues, and no one foreign solid stays favoured, with over one atom a nm² of its foreign elements on the face, through all the doses (in unlimited growth, the precursor's) of the last cycle, or of most of the last ones where they swing. One usually is after some dose, so a real film may be impure. Growth doesn't count as self-limited where a longer dose of the precursor, or of a co-reactant with Al or Zn, was found to raise the deposit steeply, to several layers. All four functionals put every checked deposition from a halide, a carbonyl or RuO4 too far uphill, by about half of its enthalpy's mean size, so a lack of growth, or etching, may be false even where they agree. This model missed our pass mark against published processes (70% of each outcome right, and temperatures within 50 K, better than guessing their median and 75% in order). So did an earlier version, whose cases guided its changes. It ran at its own doses, on flat faces, and is fitted to no case, but wasn't built blind to any. Growth counted, self-limited or not, at any temperature that the paper tried, unless one foreign solid stayed favoured. The figures are rev-vdW-DF2's. Its new cases are too few for a pass. Of 6 processes that grew the metal, it grew it in 3, but all of those are just old cases with one more dose. In 6 that grew an oxide or a nitride, it grew no metal, but nothing else either. For 7 precursors, its temperatures of decomposition were a mean 219 K from the published ones (42% of the absolute temperature; +162 K with its sign), or 120 K (23%; +40 K) if their carbon can become graphite, against 85 K for guessing their median. Many of the published ones are only upper bounds, and one is disputed. On the old cases, which are no test of the changes, it grew the metal in 19 of the 24 that did (RPBE in 4, and rev-vdW-DF2 in 2 if every adsorbate crowds every other), and wrongly in 3 of the 11 that didn't. It was off by 78 K (16%; +58 K) in 18 lowest reported temperatures of growth, against 47 K for guessing, and by 267 K (50%; +255 K) in 8 of decomposition, or 126 K (24%; +37 K) with graphite, against 86 K. Temperatures outside 50 to 650 °C count as those ends, and without graphite 9 of the 15 precursors didn't decompose below 650 °C. Most of the processes that grew the metal burn the ligands of Ru, Rh or Ir, and none confirms the model's growth from a chloride, or of a silicide or an aluminide. The model also missed our pass mark on published processes for Co, Cu, Ni, Pt, W and four nitrides, with no silicide or aluminide among them. They were listed beforehand, but the model was then changed after runs on closely related cycles, and a few weren't calculated. In rev-vdW-DF2 it grew the metal in 13 of 15 that did (7 if every adsorbate crowds every other, and 4 in RPBE), though two of those were only a Cu precursor's own decomposition. The count stayed at 13 until more of nitrogen's steps were added, which made it 14, but that came after these results had been seen, so the gain is no test. It grew the metal in just 2 of 12 more that had been set aside as poorer tests. It grew a conducting nitride in 2 of 10 that did, and only from 450 °C. Of 28 that gave an oxide, another nitride or nothing, it wrongly grew the conductor in 11 (4 with that crowding), and nothing in 14. With O₂ or O₃ as the only co-reactant, all 12 processes of Co, Cu, Ni and W really gave oxides, but it gave the metal in 7. It was off by a mean 122 K (23% of the absolute temperature; +89 K with its sign) in 11 lowest reported temperatures of growth, most of all on the nitrides, against 79 K for guessing their median. In 11 temperatures of decomposition, many only bounds and none on Cu or Ni, it was off by 264 K (51%; +264 K), or 135 K (26%; +84 K) with graphite, against 66 K. Those figures count as 650 °C the 2 that didn't grow below that, and the 7 that didn't decompose (1 with graphite)."], "members": [{"member": "Mo((CH3)3CN)2(N(CH3)2)2", "note": "None up to 923 K in RPBE. Perhaps lower in rev-vdW-DF2, r²SCAN+rVV10 and optB88-vdW. The precursor's carbon has no sink in the model's main runs, so any that stays shuts the face, and limits the growth by assumption. A lack of deposition by the precursor alone, or a window's upper end, is therefore no sign that it's stable. In the other limit, if its carbon can also become graphite with no barrier, which may be too easy, the precursor alone first goes on depositing at 550 °C in rev-vdW-DF2. Only bare C atoms and chains become graphite, so any other fragments can jam the face, and delay that by over 100 K. Near or below the simulated amounts of C*, DFT's layers rebuild the face or react, so their saturation is unsure, and a real face may go on reacting."}, {"member": "Mo((CH3)3CN)2Cl2", "note": "Perhaps lower in rev-vdW-DF2, r²SCAN+rVV10, optB88-vdW and RPBE. The precursor's carbon has no sink in the model's main runs, so any that stays shuts the face, and limits the growth by assumption. A lack of deposition by the precursor alone, or a window's upper end, is therefore no sign that it's stable. In the other limit, if its carbon can also become graphite with no barrier, which may be too easy, the precursor alone first goes on depositing at 625 °C in rev-vdW-DF2. Only bare C atoms and chains become graphite, so any other fragments can jam the face, and delay that by over 100 K."}, {"member": "Mo(C6H6)(CO)3", "note": "The precursor's carbon has no sink in the model's main runs, so any that stays shuts the face, and limits the growth by assumption. A lack of deposition by the precursor alone, or a window's upper end, is therefore no sign that it's stable. In the other limit, if its carbon can also become graphite with no barrier, which may be too easy, the precursor alone first goes on depositing at 225 °C in rev-vdW-DF2. Only bare C atoms and chains become graphite, so any other fragments can jam the face, and delay that by over 100 K.", "rev-vdW-DF2": 473.0, "r²SCAN+rVV10": 498.0, "optB88-vdW": 473.0, "RPBE": 373.0}, {"member": "Mo(C6H6)2", "note": "Perhaps lower in rev-vdW-DF2, r²SCAN+rVV10, optB88-vdW and RPBE. The precursor's carbon has no sink in the model's main runs, so any that stays shuts the face, and limits the growth by assumption. A lack of deposition by the precursor alone, or a window's upper end, is therefore no sign that it's stable. In the other limit, if its carbon can also become graphite with no barrier, which may be too easy, the precursor alone first goes on depositing at 150 °C in rev-vdW-DF2. Only bare C atoms and chains become graphite, so any other fragments can jam the face, and delay that by over 100 K."}, {"member": "Mo(CH2CHCH2)4", "note": "Perhaps lower in rev-vdW-DF2, r²SCAN+rVV10, optB88-vdW and RPBE. As the precursor lands, a ligand already lets go of much of its hold on the metal, so its binding includes that, and its first barriers aren't those of the whole molecule. Whether a search finds such a form is partly chance, and can make similar precursors' binding differ by over 2 eV. The precursor's carbon has no sink in the model's main runs, so any that stays shuts the face, and limits the growth by assumption. A lack of deposition by the precursor alone, or a window's upper end, is therefore no sign that it's stable. In the other limit, if its carbon can also become graphite with no barrier, which may be too easy, the precursor alone first goes on depositing at 225 °C in rev-vdW-DF2. Only bare C atoms and chains become graphite, so any other fragments can jam the face, and delay that by over 100 K. Near or below the simulated amounts of C*, DFT's layers rebuild the face or react, so their saturation is unsure, and a real face may go on reacting."}, {"member": "Mo(CH2CHCH2)Cp(CO)2", "note": "Perhaps lower in rev-vdW-DF2, r²SCAN+rVV10, optB88-vdW and RPBE. As the precursor lands, a ligand already lets go of much of its hold on the metal, so its binding includes that, and its first barriers aren't those of the whole molecule. Whether a search finds such a form is partly chance, and can make similar precursors' binding differ by over 2 eV. The precursor's carbon has no sink in the model's main runs, so any that stays shuts the face, and limits the growth by assumption. A lack of deposition by the precursor alone, or a window's upper end, is therefore no sign that it's stable. In the other limit, if its carbon can also become graphite with no barrier, which may be too easy, the precursor alone first goes on depositing at 525 °C in rev-vdW-DF2. Only bare C atoms and chains become graphite, so any other fragments can jam the face, and delay that by over 100 K."}, {"member": "Mo(CH2CHCHCH2)3", "note": "Perhaps lower in rev-vdW-DF2, r²SCAN+rVV10, optB88-vdW and RPBE. As the precursor lands, a ligand already lets go of much of its hold on the metal, so its binding includes that, and its first barriers aren't those of the whole molecule. Whether a search finds such a form is partly chance, and can make similar precursors' binding differ by over 2 eV. The precursor's carbon has no sink in the model's main runs, so any that stays shuts the face, and limits the growth by assumption. A lack of deposition by the precursor alone, or a window's upper end, is therefore no sign that it's stable. In the other limit, if its carbon can also become graphite with no barrier, which may be too easy, the precursor alone first goes on depositing at 125 °C in rev-vdW-DF2. Only bare C atoms and chains become graphite, so any other fragments can jam the face, and delay that by over 100 K."}, {"member": "Mo(CO)6", "note": "The precursor's carbon has no sink in the model's main runs, so any that stays shuts the face, and limits the growth by assumption. A lack of deposition by the precursor alone, or a window's upper end, is therefore no sign that it's stable. In the other limit, if its carbon can also become graphite with no barrier, which may be too easy, the precursor alone first goes on depositing at 125 °C in rev-vdW-DF2. Only bare C atoms and chains become graphite, so any other fragments can jam the face, and delay that by over 100 K.", "rev-vdW-DF2": 473.0, "r²SCAN+rVV10": 523.0, "optB88-vdW": 448.0, "RPBE": 398.0}, {"member": "Mo(N(CH3)2)4", "note": "Perhaps lower in rev-vdW-DF2, r²SCAN+rVV10, optB88-vdW and RPBE. The precursor's carbon has no sink in the model's main runs, so any that stays shuts the face, and limits the growth by assumption. A lack of deposition by the precursor alone, or a window's upper end, is therefore no sign that it's stable. In the other limit, if its carbon can also become graphite with no barrier, which may be too easy, the precursor alone first goes on depositing at 525 °C in rev-vdW-DF2. Only bare C atoms and chains become graphite, so any other fragments can jam the face, and delay that by over 100 K. Near or below the simulated amounts of C*, DFT's layers rebuild the face or react, so their saturation is unsure, and a real face may go on reacting."}, {"member": "Mo(PhEt)2", "note": "None up to 923 K in RPBE. Perhaps lower in rev-vdW-DF2, r²SCAN+rVV10 and optB88-vdW. The precursor's carbon has no sink in the model's main runs, so any that stays shuts the face, and limits the growth by assumption. A lack of deposition by the precursor alone, or a window's upper end, is therefore no sign that it's stable. In the other limit, if its carbon can also become graphite with no barrier, which may be too easy, the precursor alone first goes on depositing at 200 °C in rev-vdW-DF2. Only bare C atoms and chains become graphite, so any other fragments can jam the face, and delay that by over 100 K. Near or below the simulated amounts of C*, DFT's layers rebuild the face or react, so their saturation is unsure, and a real face may go on reacting."}, {"member": "Mo(PhMe)2", "note": "None up to 923 K in RPBE. Perhaps lower in rev-vdW-DF2, r²SCAN+rVV10 and optB88-vdW. The precursor's carbon has no sink in the model's main runs, so any that stays shuts the face, and limits the growth by assumption. A lack of deposition by the precursor alone, or a window's upper end, is therefore no sign that it's stable. In the other limit, if its carbon can also become graphite with no barrier, which may be too easy, the precursor alone first goes on depositing at 100 °C in rev-vdW-DF2. Only bare C atoms and chains become graphite, so any other fragments can jam the face, and delay that by over 100 K."}, {"member": "Mo(acac)3", "note": "Perhaps lower in RPBE. With shared crowding, 373 K. As the precursor lands, a ligand already lets go of much of its hold on the metal, so its binding includes that, and its first barriers aren't those of the whole molecule. Whether a search finds such a form is partly chance, and can make similar precursors' binding differ by over 2 eV. The precursor's carbon has no sink in the model's main runs, so any that stays shuts the face, and limits the growth by assumption. A lack of deposition by the precursor alone, or a window's upper end, is therefore no sign that it's stable. In the other limit, if its carbon can also become graphite with no barrier, which may be too easy, the precursor alone first goes on depositing at 625 °C in rev-vdW-DF2. Only bare C atoms and chains become graphite, so any other fragments can jam the face, and delay that by over 100 K.", "rev-vdW-DF2": 348.0, "r²SCAN+rVV10": 423.0, "optB88-vdW": 348.0}, {"member": "MoCp(CO)2(NO)", "note": "With shared crowding, 698 K. The precursor's carbon has no sink in the model's main runs, so any that stays shuts the face, and limits the growth by assumption. A lack of deposition by the precursor alone, or a window's upper end, is therefore no sign that it's stable. In the other limit, if its carbon can also become graphite with no barrier, which may be too easy, the precursor alone first goes on depositing at 575 °C in rev-vdW-DF2. Only bare C atoms and chains become graphite, so any other fragments can jam the face, and delay that by over 100 K.", "rev-vdW-DF2": 673.0, "r²SCAN+rVV10": 723.0, "optB88-vdW": 698.0, "RPBE": 648.0}, {"member": "MoCp2Cl2", "note": "Perhaps lower in rev-vdW-DF2, r²SCAN+rVV10, optB88-vdW and RPBE. As the precursor lands, a ligand already lets go of much of its hold on the metal, so its binding includes that, and its first barriers aren't those of the whole molecule. Whether a search finds such a form is partly chance, and can make similar precursors' binding differ by over 2 eV. The precursor's carbon has no sink in the model's main runs, so any that stays shuts the face, and limits the growth by assumption. A lack of deposition by the precursor alone, or a window's upper end, is therefore no sign that it's stable. In the other limit, if its carbon can also become graphite with no barrier, which may be too easy, the precursor alone first goes on depositing at 400 °C in rev-vdW-DF2. Only bare C atoms and chains become graphite, so any other fragments can jam the face, and delay that by over 100 K."}, {"member": "MoH2(EtCp)2", "note": "Perhaps lower in rev-vdW-DF2, r²SCAN+rVV10, optB88-vdW and RPBE. As the precursor lands, a ligand already lets go of much of its hold on the metal, so its binding includes that, and its first barriers aren't those of the whole molecule. Whether a search finds such a form is partly chance, and can make similar precursors' binding differ by over 2 eV. The precursor's carbon has no sink in the model's main runs, so any that stays shuts the face, and limits the growth by assumption. A lack of deposition by the precursor alone, or a window's upper end, is therefore no sign that it's stable. In the other limit, if its carbon can also become graphite with no barrier, which may be too easy, the precursor alone first goes on depositing at 200 °C in rev-vdW-DF2. Only bare C atoms and chains become graphite, so any other fragments can jam the face, and delay that by over 100 K."}, {"member": "MoH2Cp2", "note": "Perhaps lower in rev-vdW-DF2, r²SCAN+rVV10, optB88-vdW and RPBE. As the precursor lands, a ligand already lets go of much of its hold on the metal, so its binding includes that, and its first barriers aren't those of the whole molecule. Whether a search finds such a form is partly chance, and can make similar precursors' binding differ by over 2 eV. The precursor's carbon has no sink in the model's main runs, so any that stays shuts the face, and limits the growth by assumption. A lack of deposition by the precursor alone, or a window's upper end, is therefore no sign that it's stable. In the other limit, if its carbon can also become graphite with no barrier, which may be too easy, the precursor alone first goes on depositing at 75 °C in rev-vdW-DF2. Only bare C atoms and chains become graphite, so any other fragments can jam the face, and delay that by over 100 K."}, {"member": "MoHCp(CO)3", "note": "With shared crowding, 473 K. The precursor's carbon has no sink in the model's main runs, so any that stays shuts the face, and limits the growth by assumption. A lack of deposition by the precursor alone, or a window's upper end, is therefore no sign that it's stable. In the other limit, if its carbon can also become graphite with no barrier, which may be too easy, the precursor alone first goes on depositing at 250 °C in rev-vdW-DF2. Only bare C atoms and chains become graphite, so any other fragments can jam the face, and delay that by over 100 K.", "rev-vdW-DF2": 523.0, "r²SCAN+rVV10": 548.0, "optB88-vdW": 498.0, "RPBE": 448.0}, {"member": "MoO2(acac)2", "note": "Perhaps lower in rev-vdW-DF2, r²SCAN+rVV10, optB88-vdW and RPBE. The precursor's carbon has no sink in the model's main runs, so any that stays shuts the face, and limits the growth by assumption. A lack of deposition by the precursor alone, or a window's upper end, is therefore no sign that it's stable. In the other limit, if its carbon can also become graphite with no barrier, which may be too easy, the precursor alone first goes on depositing at 625 °C in rev-vdW-DF2. Only bare C atoms and chains become graphite, so any other fragments can jam the face, and delay that by over 100 K."}]}, {"quantity": "the lowest temperature at which the precursor by itself goes on depositing if its carbon can also become graphite with no barrier, in K", "methods_and_checks": ["Our own mean-field simulations of thermal ALD on one face of the film, every 25 °C from 50 to 650 °C, with rate constants from plane-wave DFT: rev-vdW-DF2's structures and vibrations, and each functional's single points. Doses are 10 Pa of the precursor for 2 s and 100 Pa of each co-reactant for 10 s. optB88-vdW is close kin to rev-vdW-DF2, and RPBE has no dispersion, which can give a molecule a false barrier to landing. The model has only the film's own surface and buries free carbon only where a quantity says so, so it can miss the decomposition that ends a real window. It assumes that by-products never return, so that an uphill cycle can run, that a dose of Si or B limits itself, and that just one layer of a compound film can react in a cycle, and mixes freely. It also assumes that H and a co-reactant's own species don't crowd the precursor's, though in DFT's layers they do. Many windows rest on that, so a note gives rev-vdW-DF2's value with shared crowding where it differs. Each cycle has its own list of steps, whose choice can change a carbon-bearing precursor's growth hundreds of times, and decide whether there is any. A full layer can jam, since a step's products need their whole size in it, which can give a false lack of growth. Growth can be very sensitive to those sizes: making one residue 7% smaller cut one cycle's a hundredfold, and giving fragments that differ only in H their own sizes, in place of one, moved some onsets by over 200 K, in several functionals alike. Growth counts as the film's where it's near its composition, the precursor doesn't go on depositing with its residues, and no one foreign solid stays favoured, with over one atom a nm² of its foreign elements on the face, through all the doses (in unlimited growth, the precursor's) of the last cycle, or of most of the last ones where they swing. One usually is after some dose, so a real film may be impure. Growth doesn't count as self-limited where a longer dose of the precursor, or of a co-reactant with Al or Zn, was found to raise the deposit steeply, to several layers. All four functionals put every checked deposition from a halide, a carbonyl or RuO4 too far uphill, by about half of its enthalpy's mean size, so a lack of growth, or etching, may be false even where they agree. This model missed our pass mark against published processes (70% of each outcome right, and temperatures within 50 K, better than guessing their median and 75% in order). So did an earlier version, whose cases guided its changes. It ran at its own doses, on flat faces, and is fitted to no case, but wasn't built blind to any. Growth counted, self-limited or not, at any temperature that the paper tried, unless one foreign solid stayed favoured. The figures are rev-vdW-DF2's. Its new cases are too few for a pass. Of 6 processes that grew the metal, it grew it in 3, but all of those are just old cases with one more dose. In 6 that grew an oxide or a nitride, it grew no metal, but nothing else either. For 7 precursors, its temperatures of decomposition were a mean 219 K from the published ones (42% of the absolute temperature; +162 K with its sign), or 120 K (23%; +40 K) if their carbon can become graphite, against 85 K for guessing their median. Many of the published ones are only upper bounds, and one is disputed. On the old cases, which are no test of the changes, it grew the metal in 19 of the 24 that did (RPBE in 4, and rev-vdW-DF2 in 2 if every adsorbate crowds every other), and wrongly in 3 of the 11 that didn't. It was off by 78 K (16%; +58 K) in 18 lowest reported temperatures of growth, against 47 K for guessing, and by 267 K (50%; +255 K) in 8 of decomposition, or 126 K (24%; +37 K) with graphite, against 86 K. Temperatures outside 50 to 650 °C count as those ends, and without graphite 9 of the 15 precursors didn't decompose below 650 °C. Most of the processes that grew the metal burn the ligands of Ru, Rh or Ir, and none confirms the model's growth from a chloride, or of a silicide or an aluminide. The model also missed our pass mark on published processes for Co, Cu, Ni, Pt, W and four nitrides, with no silicide or aluminide among them. They were listed beforehand, but the model was then changed after runs on closely related cycles, and a few weren't calculated. In rev-vdW-DF2 it grew the metal in 13 of 15 that did (7 if every adsorbate crowds every other, and 4 in RPBE), though two of those were only a Cu precursor's own decomposition. The count stayed at 13 until more of nitrogen's steps were added, which made it 14, but that came after these results had been seen, so the gain is no test. It grew the metal in just 2 of 12 more that had been set aside as poorer tests. It grew a conducting nitride in 2 of 10 that did, and only from 450 °C. Of 28 that gave an oxide, another nitride or nothing, it wrongly grew the conductor in 11 (4 with that crowding), and nothing in 14. With O₂ or O₃ as the only co-reactant, all 12 processes of Co, Cu, Ni and W really gave oxides, but it gave the metal in 7. It was off by a mean 122 K (23% of the absolute temperature; +89 K with its sign) in 11 lowest reported temperatures of growth, most of all on the nitrides, against 79 K for guessing their median. In 11 temperatures of decomposition, many only bounds and none on Cu or Ni, it was off by 264 K (51%; +264 K), or 135 K (26%; +84 K) with graphite, against 66 K. Those figures count as 650 °C the 2 that didn't grow below that, and the 7 that didn't decompose (1 with graphite)."], "members": [{"member": "Mo((CH3)3CN)2(N(CH3)2)2", "note": "No temperature can be given in RPBE. The precursor's carbon has no sink in the model's main runs, so any that stays shuts the face, and limits the growth by assumption. A lack of deposition by the precursor alone, or a window's upper end, is therefore no sign that it's stable. In the other limit, if its carbon can also become graphite with no barrier, which may be too easy, the precursor alone first goes on depositing at 550 °C in rev-vdW-DF2. Only bare C atoms and chains become graphite, so any other fragments can jam the face, and delay that by over 100 K. Near or below the simulated amounts of C*, DFT's layers rebuild the face or react, so their saturation is unsure, and a real face may go on reacting.", "rev-vdW-DF2": 823.0, "r²SCAN+rVV10": 873.0, "optB88-vdW": 823.0}, {"member": "Mo((CH3)3CN)2Cl2", "note": "No temperature can be given in RPBE. With shared crowding, none. The precursor's carbon has no sink in the model's main runs, so any that stays shuts the face, and limits the growth by assumption. A lack of deposition by the precursor alone, or a window's upper end, is therefore no sign that it's stable. In the other limit, if its carbon can also become graphite with no barrier, which may be too easy, the precursor alone first goes on depositing at 625 °C in rev-vdW-DF2. Only bare C atoms and chains become graphite, so any other fragments can jam the face, and delay that by over 100 K.", "rev-vdW-DF2": 898.0, "r²SCAN+rVV10": 873.0, "optB88-vdW": 898.0}, {"member": "Mo(C6H6)(CO)3", "note": "The precursor's carbon has no sink in the model's main runs, so any that stays shuts the face, and limits the growth by assumption. A lack of deposition by the precursor alone, or a window's upper end, is therefore no sign that it's stable. In the other limit, if its carbon can also become graphite with no barrier, which may be too easy, the precursor alone first goes on depositing at 225 °C in rev-vdW-DF2. Only bare C atoms and chains become graphite, so any other fragments can jam the face, and delay that by over 100 K.", "rev-vdW-DF2": 498.0, "r²SCAN+rVV10": 523.0, "optB88-vdW": 498.0, "RPBE": 373.0}, {"member": "Mo(C6H6)2", "note": "Perhaps lower in RPBE. The precursor's carbon has no sink in the model's main runs, so any that stays shuts the face, and limits the growth by assumption. A lack of deposition by the precursor alone, or a window's upper end, is therefore no sign that it's stable. In the other limit, if its carbon can also become graphite with no barrier, which may be too easy, the precursor alone first goes on depositing at 150 °C in rev-vdW-DF2. Only bare C atoms and chains become graphite, so any other fragments can jam the face, and delay that by over 100 K.", "rev-vdW-DF2": 423.0, "r²SCAN+rVV10": 423.0, "optB88-vdW": 423.0}, {"member": "Mo(CH2CHCH2)4", "note": "As the precursor lands, a ligand already lets go of much of its hold on the metal, so its binding includes that, and its first barriers aren't those of the whole molecule. Whether a search finds such a form is partly chance, and can make similar precursors' binding differ by over 2 eV. The precursor's carbon has no sink in the model's main runs, so any that stays shuts the face, and limits the growth by assumption. A lack of deposition by the precursor alone, or a window's upper end, is therefore no sign that it's stable. In the other limit, if its carbon can also become graphite with no barrier, which may be too easy, the precursor alone first goes on depositing at 225 °C in rev-vdW-DF2. Only bare C atoms and chains become graphite, so any other fragments can jam the face, and delay that by over 100 K. Near or below the simulated amounts of C*, DFT's layers rebuild the face or react, so their saturation is unsure, and a real face may go on reacting.", "rev-vdW-DF2": 498.0, "r²SCAN+rVV10": 523.0, "optB88-vdW": 448.0, "RPBE": 448.0}, {"member": "Mo(CH2CHCH2)Cp(CO)2", "note": "With shared crowding, 748 K. As the precursor lands, a ligand already lets go of much of its hold on the metal, so its binding includes that, and its first barriers aren't those of the whole molecule. Whether a search finds such a form is partly chance, and can make similar precursors' binding differ by over 2 eV. The precursor's carbon has no sink in the model's main runs, so any that stays shuts the face, and limits the growth by assumption. A lack of deposition by the precursor alone, or a window's upper end, is therefore no sign that it's stable. In the other limit, if its carbon can also become graphite with no barrier, which may be too easy, the precursor alone first goes on depositing at 525 °C in rev-vdW-DF2. Only bare C atoms and chains become graphite, so any other fragments can jam the face, and delay that by over 100 K.", "rev-vdW-DF2": 798.0, "r²SCAN+rVV10": 873.0, "optB88-vdW": 823.0}, {"member": "Mo(CH2CHCHCH2)3", "note": "As the precursor lands, a ligand already lets go of much of its hold on the metal, so its binding includes that, and its first barriers aren't those of the whole molecule. Whether a search finds such a form is partly chance, and can make similar precursors' binding differ by over 2 eV. The precursor's carbon has no sink in the model's main runs, so any that stays shuts the face, and limits the growth by assumption. A lack of deposition by the precursor alone, or a window's upper end, is therefore no sign that it's stable. In the other limit, if its carbon can also become graphite with no barrier, which may be too easy, the precursor alone first goes on depositing at 125 °C in rev-vdW-DF2. Only bare C atoms and chains become graphite, so any other fragments can jam the face, and delay that by over 100 K.", "rev-vdW-DF2": 398.0, "r²SCAN+rVV10": 423.0, "optB88-vdW": 348.0, "RPBE": 348.0}, {"member": "Mo(CO)6", "note": "Perhaps lower in RPBE. The precursor's carbon has no sink in the model's main runs, so any that stays shuts the face, and limits the growth by assumption. A lack of deposition by the precursor alone, or a window's upper end, is therefore no sign that it's stable. In the other limit, if its carbon can also become graphite with no barrier, which may be too easy, the precursor alone first goes on depositing at 125 °C in rev-vdW-DF2. Only bare C atoms and chains become graphite, so any other fragments can jam the face, and delay that by over 100 K.", "rev-vdW-DF2": 398.0, "r²SCAN+rVV10": 423.0, "optB88-vdW": 398.0}, {"member": "Mo(N(CH3)2)4", "note": "No temperature can be given in RPBE. The precursor's carbon has no sink in the model's main runs, so any that stays shuts the face, and limits the growth by assumption. A lack of deposition by the precursor alone, or a window's upper end, is therefore no sign that it's stable. In the other limit, if its carbon can also become graphite with no barrier, which may be too easy, the precursor alone first goes on depositing at 525 °C in rev-vdW-DF2. Only bare C atoms and chains become graphite, so any other fragments can jam the face, and delay that by over 100 K. Near or below the simulated amounts of C*, DFT's layers rebuild the face or react, so their saturation is unsure, and a real face may go on reacting.", "rev-vdW-DF2": 798.0, "r²SCAN+rVV10": 848.0, "optB88-vdW": 798.0}, {"member": "Mo(PhEt)2", "note": "No temperature can be given in RPBE. The precursor's carbon has no sink in the model's main runs, so any that stays shuts the face, and limits the growth by assumption. A lack of deposition by the precursor alone, or a window's upper end, is therefore no sign that it's stable. In the other limit, if its carbon can also become graphite with no barrier, which may be too easy, the precursor alone first goes on depositing at 200 °C in rev-vdW-DF2. Only bare C atoms and chains become graphite, so any other fragments can jam the face, and delay that by over 100 K. Near or below the simulated amounts of C*, DFT's layers rebuild the face or react, so their saturation is unsure, and a real face may go on reacting.", "rev-vdW-DF2": 473.0, "r²SCAN+rVV10": 523.0, "optB88-vdW": 473.0}, {"member": "Mo(PhMe)2", "note": "No temperature can be given in RPBE. The precursor's carbon has no sink in the model's main runs, so any that stays shuts the face, and limits the growth by assumption. A lack of deposition by the precursor alone, or a window's upper end, is therefore no sign that it's stable. In the other limit, if its carbon can also become graphite with no barrier, which may be too easy, the precursor alone first goes on depositing at 100 °C in rev-vdW-DF2. Only bare C atoms and chains become graphite, so any other fragments can jam the face, and delay that by over 100 K.", "rev-vdW-DF2": 373.0, "r²SCAN+rVV10": 373.0, "optB88-vdW": 373.0}, {"member": "Mo(acac)3", "note": "No temperature can be given in r²SCAN+rVV10 and RPBE. As the precursor lands, a ligand already lets go of much of its hold on the metal, so its binding includes that, and its first barriers aren't those of the whole molecule. Whether a search finds such a form is partly chance, and can make similar precursors' binding differ by over 2 eV. The precursor's carbon has no sink in the model's main runs, so any that stays shuts the face, and limits the growth by assumption. A lack of deposition by the precursor alone, or a window's upper end, is therefore no sign that it's stable. In the other limit, if its carbon can also become graphite with no barrier, which may be too easy, the precursor alone first goes on depositing at 625 °C in rev-vdW-DF2. Only bare C atoms and chains become graphite, so any other fragments can jam the face, and delay that by over 100 K.", "rev-vdW-DF2": 898.0, "optB88-vdW": 898.0}, {"member": "MoCp(CO)2(NO)", "note": "The precursor's carbon has no sink in the model's main runs, so any that stays shuts the face, and limits the growth by assumption. A lack of deposition by the precursor alone, or a window's upper end, is therefore no sign that it's stable. In the other limit, if its carbon can also become graphite with no barrier, which may be too easy, the precursor alone first goes on depositing at 575 °C in rev-vdW-DF2. Only bare C atoms and chains become graphite, so any other fragments can jam the face, and delay that by over 100 K.", "rev-vdW-DF2": 848.0, "r²SCAN+rVV10": 923.0, "optB88-vdW": 823.0, "RPBE": 873.0}, {"member": "MoCp2Cl2", "note": "As the precursor lands, a ligand already lets go of much of its hold on the metal, so its binding includes that, and its first barriers aren't those of the whole molecule. Whether a search finds such a form is partly chance, and can make similar precursors' binding differ by over 2 eV. The precursor's carbon has no sink in the model's main runs, so any that stays shuts the face, and limits the growth by assumption. A lack of deposition by the precursor alone, or a window's upper end, is therefore no sign that it's stable. In the other limit, if its carbon can also become graphite with no barrier, which may be too easy, the precursor alone first goes on depositing at 400 °C in rev-vdW-DF2. Only bare C atoms and chains become graphite, so any other fragments can jam the face, and delay that by over 100 K.", "rev-vdW-DF2": 673.0, "r²SCAN+rVV10": 548.0, "optB88-vdW": 673.0, "RPBE": 698.0}, {"member": "MoH2(EtCp)2", "note": "As the precursor lands, a ligand already lets go of much of its hold on the metal, so its binding includes that, and its first barriers aren't those of the whole molecule. Whether a search finds such a form is partly chance, and can make similar precursors' binding differ by over 2 eV. The precursor's carbon has no sink in the model's main runs, so any that stays shuts the face, and limits the growth by assumption. A lack of deposition by the precursor alone, or a window's upper end, is therefore no sign that it's stable. In the other limit, if its carbon can also become graphite with no barrier, which may be too easy, the precursor alone first goes on depositing at 200 °C in rev-vdW-DF2. Only bare C atoms and chains become graphite, so any other fragments can jam the face, and delay that by over 100 K.", "rev-vdW-DF2": 473.0, "r²SCAN+rVV10": 498.0, "optB88-vdW": 473.0, "RPBE": 423.0}, {"member": "MoH2Cp2", "note": "With shared crowding, 473 K. As the precursor lands, a ligand already lets go of much of its hold on the metal, so its binding includes that, and its first barriers aren't those of the whole molecule. Whether a search finds such a form is partly chance, and can make similar precursors' binding differ by over 2 eV. The precursor's carbon has no sink in the model's main runs, so any that stays shuts the face, and limits the growth by assumption. A lack of deposition by the precursor alone, or a window's upper end, is therefore no sign that it's stable. In the other limit, if its carbon can also become graphite with no barrier, which may be too easy, the precursor alone first goes on depositing at 75 °C in rev-vdW-DF2. Only bare C atoms and chains become graphite, so any other fragments can jam the face, and delay that by over 100 K.", "rev-vdW-DF2": 348.0, "r²SCAN+rVV10": 373.0, "optB88-vdW": 448.0, "RPBE": 373.0}, {"member": "MoHCp(CO)3", "note": "With shared crowding, 473 K. The precursor's carbon has no sink in the model's main runs, so any that stays shuts the face, and limits the growth by assumption. A lack of deposition by the precursor alone, or a window's upper end, is therefore no sign that it's stable. In the other limit, if its carbon can also become graphite with no barrier, which may be too easy, the precursor alone first goes on depositing at 250 °C in rev-vdW-DF2. Only bare C atoms and chains become graphite, so any other fragments can jam the face, and delay that by over 100 K.", "rev-vdW-DF2": 523.0, "r²SCAN+rVV10": 548.0, "optB88-vdW": 498.0, "RPBE": 423.0}, {"member": "MoO2(acac)2", "note": "No temperature can be given in r²SCAN+rVV10 and RPBE. The precursor's carbon has no sink in the model's main runs, so any that stays shuts the face, and limits the growth by assumption. A lack of deposition by the precursor alone, or a window's upper end, is therefore no sign that it's stable. In the other limit, if its carbon can also become graphite with no barrier, which may be too easy, the precursor alone first goes on depositing at 625 °C in rev-vdW-DF2. Only bare C atoms and chains become graphite, so any other fragments can jam the face, and delay that by over 100 K.", "rev-vdW-DF2": 898.0, "optB88-vdW": 898.0}]}, {"quantity": "the width of the film's window of self-limited growth up to 400 °C, in K (25 for each temperature in it)", "methods_and_checks": ["Our own mean-field simulations of thermal ALD on one face of the film, every 25 °C from 50 to 650 °C, with rate constants from plane-wave DFT: rev-vdW-DF2's structures and vibrations, and each functional's single points. Doses are 10 Pa of the precursor for 2 s and 100 Pa of each co-reactant for 10 s. optB88-vdW is close kin to rev-vdW-DF2, and RPBE has no dispersion, which can give a molecule a false barrier to landing. The model has only the film's own surface and buries free carbon only where a quantity says so, so it can miss the decomposition that ends a real window. It assumes that by-products never return, so that an uphill cycle can run, that a dose of Si or B limits itself, and that just one layer of a compound film can react in a cycle, and mixes freely. It also assumes that H and a co-reactant's own species don't crowd the precursor's, though in DFT's layers they do. Many windows rest on that, so a note gives rev-vdW-DF2's value with shared crowding where it differs. Each cycle has its own list of steps, whose choice can change a carbon-bearing precursor's growth hundreds of times, and decide whether there is any. A full layer can jam, since a step's products need their whole size in it, which can give a false lack of growth. Growth can be very sensitive to those sizes: making one residue 7% smaller cut one cycle's a hundredfold, and giving fragments that differ only in H their own sizes, in place of one, moved some onsets by over 200 K, in several functionals alike. Growth counts as the film's where it's near its composition, the precursor doesn't go on depositing with its residues, and no one foreign solid stays favoured, with over one atom a nm² of its foreign elements on the face, through all the doses (in unlimited growth, the precursor's) of the last cycle, or of most of the last ones where they swing. One usually is after some dose, so a real film may be impure. Growth doesn't count as self-limited where a longer dose of the precursor, or of a co-reactant with Al or Zn, was found to raise the deposit steeply, to several layers. All four functionals put every checked deposition from a halide, a carbonyl or RuO4 too far uphill, by about half of its enthalpy's mean size, so a lack of growth, or etching, may be false even where they agree. This model missed our pass mark against published processes (70% of each outcome right, and temperatures within 50 K, better than guessing their median and 75% in order). So did an earlier version, whose cases guided its changes. It ran at its own doses, on flat faces, and is fitted to no case, but wasn't built blind to any. Growth counted, self-limited or not, at any temperature that the paper tried, unless one foreign solid stayed favoured. The figures are rev-vdW-DF2's. Its new cases are too few for a pass. Of 6 processes that grew the metal, it grew it in 3, but all of those are just old cases with one more dose. In 6 that grew an oxide or a nitride, it grew no metal, but nothing else either. For 7 precursors, its temperatures of decomposition were a mean 219 K from the published ones (42% of the absolute temperature; +162 K with its sign), or 120 K (23%; +40 K) if their carbon can become graphite, against 85 K for guessing their median. Many of the published ones are only upper bounds, and one is disputed. On the old cases, which are no test of the changes, it grew the metal in 19 of the 24 that did (RPBE in 4, and rev-vdW-DF2 in 2 if every adsorbate crowds every other), and wrongly in 3 of the 11 that didn't. It was off by 78 K (16%; +58 K) in 18 lowest reported temperatures of growth, against 47 K for guessing, and by 267 K (50%; +255 K) in 8 of decomposition, or 126 K (24%; +37 K) with graphite, against 86 K. Temperatures outside 50 to 650 °C count as those ends, and without graphite 9 of the 15 precursors didn't decompose below 650 °C. Most of the processes that grew the metal burn the ligands of Ru, Rh or Ir, and none confirms the model's growth from a chloride, or of a silicide or an aluminide. The model also missed our pass mark on published processes for Co, Cu, Ni, Pt, W and four nitrides, with no silicide or aluminide among them. They were listed beforehand, but the model was then changed after runs on closely related cycles, and a few weren't calculated. In rev-vdW-DF2 it grew the metal in 13 of 15 that did (7 if every adsorbate crowds every other, and 4 in RPBE), though two of those were only a Cu precursor's own decomposition. The count stayed at 13 until more of nitrogen's steps were added, which made it 14, but that came after these results had been seen, so the gain is no test. It grew the metal in just 2 of 12 more that had been set aside as poorer tests. It grew a conducting nitride in 2 of 10 that did, and only from 450 °C. Of 28 that gave an oxide, another nitride or nothing, it wrongly grew the conductor in 11 (4 with that crowding), and nothing in 14. With O₂ or O₃ as the only co-reactant, all 12 processes of Co, Cu, Ni and W really gave oxides, but it gave the metal in 7. It was off by a mean 122 K (23% of the absolute temperature; +89 K with its sign) in 11 lowest reported temperatures of growth, most of all on the nitrides, against 79 K for guessing their median. In 11 temperatures of decomposition, many only bounds and none on Cu or Ni, it was off by 264 K (51%; +264 K), or 135 K (26%; +84 K) with graphite, against 66 K. Those figures count as 650 °C the 2 that didn't grow below that, and the 7 that didn't decompose (1 with graphite)."], "members": [{"member": "Mo((CH3)3CN)2(N(CH3)2)2", "note": "The precursor's carbon has no sink in the model's main runs, so any that stays shuts the face, and limits the growth by assumption. A lack of deposition by the precursor alone, or a window's upper end, is therefore no sign that it's stable. In the other limit, if its carbon can also become graphite with no barrier, which may be too easy, the precursor alone first goes on depositing at 550 °C in rev-vdW-DF2. Only bare C atoms and chains become graphite, so any other fragments can jam the face, and delay that by over 100 K. Near or below the simulated amounts of C*, DFT's layers rebuild the face or react, so their saturation is unsure, and a real face may go on reacting.", "rev-vdW-DF2": 0.0, "r²SCAN+rVV10": 0.0, "optB88-vdW": 0.0, "RPBE": 0.0}, {"member": "Mo((CH3)3CN)2Cl2", "note": "The precursor's carbon has no sink in the model's main runs, so any that stays shuts the face, and limits the growth by assumption. A lack of deposition by the precursor alone, or a window's upper end, is therefore no sign that it's stable. In the other limit, if its carbon can also become graphite with no barrier, which may be too easy, the precursor alone first goes on depositing at 625 °C in rev-vdW-DF2. Only bare C atoms and chains become graphite, so any other fragments can jam the face, and delay that by over 100 K.", "rev-vdW-DF2": 0.0, "r²SCAN+rVV10": 0.0, "optB88-vdW": 0.0, "RPBE": 0.0}, {"member": "Mo(C6H6)(CO)3", "note": "The precursor's carbon has no sink in the model's main runs, so any that stays shuts the face, and limits the growth by assumption. A lack of deposition by the precursor alone, or a window's upper end, is therefore no sign that it's stable. In the other limit, if its carbon can also become graphite with no barrier, which may be too easy, the precursor alone first goes on depositing at 225 °C in rev-vdW-DF2. Only bare C atoms and chains become graphite, so any other fragments can jam the face, and delay that by over 100 K. Growth counts as self-limited at 425 °C in RPBE, though it's unlimited at a lower temperature. Only thresholds tell the two apart, so it may still rise in step with the dose.", "rev-vdW-DF2": 0.0, "r²SCAN+rVV10": 0.0, "optB88-vdW": 0.0, "RPBE": 0.0}, {"member": "Mo(C6H6)2", "note": "The precursor's carbon has no sink in the model's main runs, so any that stays shuts the face, and limits the growth by assumption. A lack of deposition by the precursor alone, or a window's upper end, is therefore no sign that it's stable. In the other limit, if its carbon can also become graphite with no barrier, which may be too easy, the precursor alone first goes on depositing at 150 °C in rev-vdW-DF2. Only bare C atoms and chains become graphite, so any other fragments can jam the face, and delay that by over 100 K.", "rev-vdW-DF2": 0.0, "r²SCAN+rVV10": 0.0, "optB88-vdW": 0.0, "RPBE": 0.0}, {"member": "Mo(CH2CHCH2)4", "note": "As the precursor lands, a ligand already lets go of much of its hold on the metal, so its binding includes that, and its first barriers aren't those of the whole molecule. Whether a search finds such a form is partly chance, and can make similar precursors' binding differ by over 2 eV. The precursor's carbon has no sink in the model's main runs, so any that stays shuts the face, and limits the growth by assumption. A lack of deposition by the precursor alone, or a window's upper end, is therefore no sign that it's stable. In the other limit, if its carbon can also become graphite with no barrier, which may be too easy, the precursor alone first goes on depositing at 225 °C in rev-vdW-DF2. Only bare C atoms and chains become graphite, so any other fragments can jam the face, and delay that by over 100 K. Near or below the simulated amounts of C*, DFT's layers rebuild the face or react, so their saturation is unsure, and a real face may go on reacting.", "rev-vdW-DF2": 0.0, "r²SCAN+rVV10": 0.0, "optB88-vdW": 0.0, "RPBE": 0.0}, {"member": "Mo(CH2CHCH2)Cp(CO)2", "note": "As the precursor lands, a ligand already lets go of much of its hold on the metal, so its binding includes that, and its first barriers aren't those of the whole molecule. Whether a search finds such a form is partly chance, and can make similar precursors' binding differ by over 2 eV. The precursor's carbon has no sink in the model's main runs, so any that stays shuts the face, and limits the growth by assumption. A lack of deposition by the precursor alone, or a window's upper end, is therefore no sign that it's stable. In the other limit, if its carbon can also become graphite with no barrier, which may be too easy, the precursor alone first goes on depositing at 525 °C in rev-vdW-DF2. Only bare C atoms and chains become graphite, so any other fragments can jam the face, and delay that by over 100 K.", "rev-vdW-DF2": 0.0, "r²SCAN+rVV10": 0.0, "optB88-vdW": 0.0, "RPBE": 0.0}, {"member": "Mo(CH2CHCHCH2)3", "note": "As the precursor lands, a ligand already lets go of much of its hold on the metal, so its binding includes that, and its first barriers aren't those of the whole molecule. Whether a search finds such a form is partly chance, and can make similar precursors' binding differ by over 2 eV. The precursor's carbon has no sink in the model's main runs, so any that stays shuts the face, and limits the growth by assumption. A lack of deposition by the precursor alone, or a window's upper end, is therefore no sign that it's stable. In the other limit, if its carbon can also become graphite with no barrier, which may be too easy, the precursor alone first goes on depositing at 125 °C in rev-vdW-DF2. Only bare C atoms and chains become graphite, so any other fragments can jam the face, and delay that by over 100 K.", "rev-vdW-DF2": 0.0, "r²SCAN+rVV10": 0.0, "optB88-vdW": 0.0, "RPBE": 0.0}, {"member": "Mo(CO)6", "note": "The precursor's carbon has no sink in the model's main runs, so any that stays shuts the face, and limits the growth by assumption. A lack of deposition by the precursor alone, or a window's upper end, is therefore no sign that it's stable. In the other limit, if its carbon can also become graphite with no barrier, which may be too easy, the precursor alone first goes on depositing at 125 °C in rev-vdW-DF2. Only bare C atoms and chains become graphite, so any other fragments can jam the face, and delay that by over 100 K. Near or below the simulated amounts of N*, DFT's layers rebuild the face or react, so their saturation is unsure, and a real face may go on reacting.", "rev-vdW-DF2": 0.0, "r²SCAN+rVV10": 0.0, "optB88-vdW": 0.0, "RPBE": 0.0}, {"member": "Mo(N(CH3)2)4", "note": "The precursor's carbon has no sink in the model's main runs, so any that stays shuts the face, and limits the growth by assumption. A lack of deposition by the precursor alone, or a window's upper end, is therefore no sign that it's stable. In the other limit, if its carbon can also become graphite with no barrier, which may be too easy, the precursor alone first goes on depositing at 525 °C in rev-vdW-DF2. Only bare C atoms and chains become graphite, so any other fragments can jam the face, and delay that by over 100 K. Near or below the simulated amounts of C*, DFT's layers rebuild the face or react, so their saturation is unsure, and a real face may go on reacting.", "rev-vdW-DF2": 0.0, "r²SCAN+rVV10": 0.0, "optB88-vdW": 0.0, "RPBE": 0.0}, {"member": "Mo(PF3)6", "note": "Near or below the simulated amounts of C*, DFT's layers rebuild the face or react, so their saturation is unsure, and a real face may go on reacting.", "rev-vdW-DF2": 0.0, "r²SCAN+rVV10": 0.0, "optB88-vdW": 0.0, "RPBE": 0.0}, {"member": "Mo(PhEt)2", "note": "The precursor's carbon has no sink in the model's main runs, so any that stays shuts the face, and limits the growth by assumption. A lack of deposition by the precursor alone, or a window's upper end, is therefore no sign that it's stable. In the other limit, if its carbon can also become graphite with no barrier, which may be too easy, the precursor alone first goes on depositing at 200 °C in rev-vdW-DF2. Only bare C atoms and chains become graphite, so any other fragments can jam the face, and delay that by over 100 K. Near or below the simulated amounts of C*, DFT's layers rebuild the face or react, so their saturation is unsure, and a real face may go on reacting.", "rev-vdW-DF2": 0.0, "r²SCAN+rVV10": 0.0, "optB88-vdW": 0.0, "RPBE": 0.0}, {"member": "Mo(PhMe)2", "note": "The precursor's carbon has no sink in the model's main runs, so any that stays shuts the face, and limits the growth by assumption. A lack of deposition by the precursor alone, or a window's upper end, is therefore no sign that it's stable. In the other limit, if its carbon can also become graphite with no barrier, which may be too easy, the precursor alone first goes on depositing at 100 °C in rev-vdW-DF2. Only bare C atoms and chains become graphite, so any other fragments can jam the face, and delay that by over 100 K.", "rev-vdW-DF2": 0.0, "r²SCAN+rVV10": 0.0, "optB88-vdW": 0.0, "RPBE": 0.0}, {"member": "Mo(acac)3", "note": "As the precursor lands, a ligand already lets go of much of its hold on the metal, so its binding includes that, and its first barriers aren't those of the whole molecule. Whether a search finds such a form is partly chance, and can make similar precursors' binding differ by over 2 eV. The precursor's carbon has no sink in the model's main runs, so any that stays shuts the face, and limits the growth by assumption. A lack of deposition by the precursor alone, or a window's upper end, is therefore no sign that it's stable. In the other limit, if its carbon can also become graphite with no barrier, which may be too easy, the precursor alone first goes on depositing at 625 °C in rev-vdW-DF2. Only bare C atoms and chains become graphite, so any other fragments can jam the face, and delay that by over 100 K.", "rev-vdW-DF2": 0.0, "r²SCAN+rVV10": 0.0, "optB88-vdW": 0.0, "RPBE": 0.0}, {"member": "MoBr4", "note": "Up to 400 °C the film is etched as MoBr3 in only some functionals (375 to 400 °C in RPBE), so that may be their error. At 375 °C that gas's vapour pressure is about 1e-4 Pa in rev-vdW-DF2, 1e-6 Pa in r²SCAN+rVV10, 1e-5 Pa in optB88-vdW and 1e7 Pa in RPBE.", "rev-vdW-DF2": 0.0, "r²SCAN+rVV10": 0.0, "optB88-vdW": 0.0, "RPBE": 0.0}, {"member": "MoCl4", "note": "Up to 400 °C the film is etched as MoCl3 in only some functionals (375 to 400 °C in RPBE), so that may be their error. At 375 °C that gas's vapour pressure is about 1e-4 Pa in rev-vdW-DF2, 1e-5 Pa in r²SCAN+rVV10, 1e-5 Pa in optB88-vdW and 1e8 Pa in RPBE.", "rev-vdW-DF2": 0.0, "r²SCAN+rVV10": 0.0, "optB88-vdW": 0.0, "RPBE": 0.0}, {"member": "MoCl5", "note": "MoCl4 leaves as fast as its vapour pressure in the model allows at 50 °C in optB88-vdW. That rate is an upper bound, and the pressure can be several powers of ten off, so any etching, onset or end of growth there is unsure. Up to 400 °C the film is etched as MoCl4 in only some functionals (400 °C in RPBE), so that may be their error.", "rev-vdW-DF2": 0.0, "r²SCAN+rVV10": 0.0, "optB88-vdW": 0.0, "RPBE": 0.0}, {"member": "MoCp(CO)2(NO)", "note": "The precursor's carbon has no sink in the model's main runs, so any that stays shuts the face, and limits the growth by assumption. A lack of deposition by the precursor alone, or a window's upper end, is therefore no sign that it's stable. In the other limit, if its carbon can also become graphite with no barrier, which may be too easy, the precursor alone first goes on depositing at 575 °C in rev-vdW-DF2. Only bare C atoms and chains become graphite, so any other fragments can jam the face, and delay that by over 100 K.", "rev-vdW-DF2": 0.0, "r²SCAN+rVV10": 0.0, "optB88-vdW": 0.0, "RPBE": 0.0}, {"member": "MoCp2Cl2", "note": "As the precursor lands, a ligand already lets go of much of its hold on the metal, so its binding includes that, and its first barriers aren't those of the whole molecule. Whether a search finds such a form is partly chance, and can make similar precursors' binding differ by over 2 eV. The precursor's carbon has no sink in the model's main runs, so any that stays shuts the face, and limits the growth by assumption. A lack of deposition by the precursor alone, or a window's upper end, is therefore no sign that it's stable. In the other limit, if its carbon can also become graphite with no barrier, which may be too easy, the precursor alone first goes on depositing at 400 °C in rev-vdW-DF2. Only bare C atoms and chains become graphite, so any other fragments can jam the face, and delay that by over 100 K.", "rev-vdW-DF2": 0.0, "r²SCAN+rVV10": 0.0, "optB88-vdW": 0.0, "RPBE": 0.0}, {"member": "MoF5", "note": "MoF4 leaves as fast as its vapour pressure in the model allows at 100 °C in rev-vdW-DF2; 175 to 225 °C in r²SCAN+rVV10; 150 to 175 °C in optB88-vdW. That rate is an upper bound, and the pressure can be several powers of ten off, so any etching, onset or end of growth there is unsure. Up to 400 °C the film is etched as MoF4 in only some functionals (375 to 400 °C in RPBE), so that may be their error.", "rev-vdW-DF2": 0.0, "r²SCAN+rVV10": 0.0, "optB88-vdW": 0.0, "RPBE": 0.0}, {"member": "MoF6", "rev-vdW-DF2": 0.0, "r²SCAN+rVV10": 0.0, "optB88-vdW": 0.0, "RPBE": 0.0}, {"member": "MoH2(EtCp)2", "note": "As the precursor lands, a ligand already lets go of much of its hold on the metal, so its binding includes that, and its first barriers aren't those of the whole molecule. Whether a search finds such a form is partly chance, and can make similar precursors' binding differ by over 2 eV. The precursor's carbon has no sink in the model's main runs, so any that stays shuts the face, and limits the growth by assumption. A lack of deposition by the precursor alone, or a window's upper end, is therefore no sign that it's stable. In the other limit, if its carbon can also become graphite with no barrier, which may be too easy, the precursor alone first goes on depositing at 200 °C in rev-vdW-DF2. Only bare C atoms and chains become graphite, so any other fragments can jam the face, and delay that by over 100 K.", "rev-vdW-DF2": 0.0, "r²SCAN+rVV10": 0.0, "optB88-vdW": 0.0, "RPBE": 0.0}, {"member": "MoH2Cp2", "note": "As the precursor lands, a ligand already lets go of much of its hold on the metal, so its binding includes that, and its first barriers aren't those of the whole molecule. Whether a search finds such a form is partly chance, and can make similar precursors' binding differ by over 2 eV. The precursor's carbon has no sink in the model's main runs, so any that stays shuts the face, and limits the growth by assumption. A lack of deposition by the precursor alone, or a window's upper end, is therefore no sign that it's stable. In the other limit, if its carbon can also become graphite with no barrier, which may be too easy, the precursor alone first goes on depositing at 75 °C in rev-vdW-DF2. Only bare C atoms and chains become graphite, so any other fragments can jam the face, and delay that by over 100 K.", "rev-vdW-DF2": 0.0, "r²SCAN+rVV10": 0.0, "optB88-vdW": 0.0, "RPBE": 0.0}, {"member": "MoHCp(CO)3", "note": "The precursor's carbon has no sink in the model's main runs, so any that stays shuts the face, and limits the growth by assumption. A lack of deposition by the precursor alone, or a window's upper end, is therefore no sign that it's stable. In the other limit, if its carbon can also become graphite with no barrier, which may be too easy, the precursor alone first goes on depositing at 250 °C in rev-vdW-DF2. Only bare C atoms and chains become graphite, so any other fragments can jam the face, and delay that by over 100 K.", "rev-vdW-DF2": 0.0, "r²SCAN+rVV10": 0.0, "optB88-vdW": 0.0, "RPBE": 0.0}, {"member": "MoI4", "note": "MoI3 leaves as fast as its vapour pressure in the model allows at 400 to 425 °C in rev-vdW-DF2; 425 to 525 °C in r²SCAN+rVV10; 425 to 450 °C in optB88-vdW. That rate is an upper bound, and the pressure can be several powers of ten off, so any etching, onset or end of growth there is unsure. In rev-vdW-DF2 MoI4's dose is over 10,000 times its vapour pressure at 50 to 75 °C, so it would probably just condense there. The model doesn't let it, so any growth there may be false.", "rev-vdW-DF2": 0.0, "r²SCAN+rVV10": 0.0, "optB88-vdW": 0.0, "RPBE": 0.0}, {"member": "MoO2(acac)2", "note": "The precursor's carbon has no sink in the model's main runs, so any that stays shuts the face, and limits the growth by assumption. A lack of deposition by the precursor alone, or a window's upper end, is therefore no sign that it's stable. In the other limit, if its carbon can also become graphite with no barrier, which may be too easy, the precursor alone first goes on depositing at 625 °C in rev-vdW-DF2. Only bare C atoms and chains become graphite, so any other fragments can jam the face, and delay that by over 100 K.", "rev-vdW-DF2": 0.0, "r²SCAN+rVV10": 0.0, "optB88-vdW": 0.0, "RPBE": 0.0}, {"member": "MoO2Br2", "note": "Near or below the simulated amounts of O*, DFT's layers rebuild the face or react, so their saturation is unsure, and a real face may go on reacting.", "rev-vdW-DF2": 0.0, "r²SCAN+rVV10": 0.0, "optB88-vdW": 0.0, "RPBE": 0.0}, {"member": "MoO2Cl2", "note": "Near or below the simulated amounts of O*, DFT's layers rebuild the face or react, so their saturation is unsure, and a real face may go on reacting.", "rev-vdW-DF2": 0.0, "r²SCAN+rVV10": 0.0, "optB88-vdW": 0.0, "RPBE": 0.0}, {"member": "MoO2F2", "note": "Near or below the simulated amounts of O*, DFT's layers rebuild the face or react, so their saturation is unsure, and a real face may go on reacting.", "rev-vdW-DF2": 0.0, "r²SCAN+rVV10": 0.0, "optB88-vdW": 0.0, "RPBE": 0.0}, {"member": "MoO2I2", "note": "In rev-vdW-DF2 MoO2I2's dose is over 10,000 times its vapour pressure at 50 to 75 °C, so it would probably just condense there. The model doesn't let it, so any growth there may be false. Near or below the simulated amounts of O*, DFT's layers rebuild the face or react, so their saturation is unsure, and a real face may go on reacting.", "rev-vdW-DF2": 0.0, "r²SCAN+rVV10": 0.0, "optB88-vdW": 0.0, "RPBE": 0.0}, {"member": "MoOCl3", "note": "MoCl3 or MoCl4 or MoOCl2 leaves as fast as its vapour pressure in the model allows at 50 to 150 and 350 to 375 °C in optB88-vdW. That rate is an upper bound, and the pressure can be several powers of ten off, so any etching, onset or end of growth there is unsure. Growth counts as self-limited at 550 to 650 °C in rev-vdW-DF2, though it's unlimited at a lower temperature. Only thresholds tell the two apart, so it may still rise in step with the dose. Up to 400 °C the film is etched as MoCl4 in only some functionals (375 to 400 °C in RPBE), so that may be their error. Up to 400 °C the film is etched as MoO2Cl2 in only some functionals (325 to 350 °C in RPBE), so that may be their error. Near or below the simulated amounts of O*, DFT's layers rebuild the face or react, so their saturation is unsure, and a real face may go on reacting.", "rev-vdW-DF2": 0.0, "r²SCAN+rVV10": 0.0, "optB88-vdW": 0.0, "RPBE": 0.0}, {"member": "MoOCl4", "note": "Near or below the simulated amounts of O*, DFT's layers rebuild the face or react, so their saturation is unsure, and a real face may go on reacting.", "rev-vdW-DF2": 0.0, "r²SCAN+rVV10": 0.0, "optB88-vdW": 0.0, "RPBE": 0.0}, {"member": "MoOF4", "note": "Up to 400 °C the film is etched as MoF4 in only some functionals (400 °C in RPBE), so that may be their error. Near or below the simulated amounts of O*, DFT's layers rebuild the face or react, so their saturation is unsure, and a real face may go on reacting.", "rev-vdW-DF2": 0.0, "r²SCAN+rVV10": 0.0, "optB88-vdW": 0.0, "RPBE": 0.0}], "agreement": {"margin": 25.0, "all methods but RPBE": {"on_each_member's_sign": {"agree": 0, "disagree": 0, "too_close_to_tell": 32}, "on_each_pair's_order": {"agree": 0, "disagree": 0, "too_close_to_tell": 496}}, "all methods": {"on_each_member's_sign": {"agree": 0, "disagree": 0, "too_close_to_tell": 32}, "on_each_pair's_order": {"agree": 0, "disagree": 0, "too_close_to_tell": 496}}, "r²SCAN+rVV10 against rev-vdW-DF2": {"on_each_member's_sign": {"agree": 0, "disagree": 0, "too_close_to_tell": 32}, "on_each_pair's_order": {"agree": 0, "disagree": 0, "too_close_to_tell": 496}, "mean_difference": 0.0, "mean_absolute_difference_as_percent_of_the_mean_size": null, "mean_absolute_difference_in_changes_between_members_as_percent_of_their_mean_size": null}, "optB88-vdW against rev-vdW-DF2": {"on_each_member's_sign": {"agree": 0, "disagree": 0, "too_close_to_tell": 32}, "on_each_pair's_order": {"agree": 0, "disagree": 0, "too_close_to_tell": 496}, "mean_difference": 0.0, "mean_absolute_difference_as_percent_of_the_mean_size": null, "mean_absolute_difference_in_changes_between_members_as_percent_of_their_mean_size": null}, "RPBE against rev-vdW-DF2": {"on_each_member's_sign": {"agree": 0, "disagree": 0, "too_close_to_tell": 32}, "on_each_pair's_order": {"agree": 0, "disagree": 0, "too_close_to_tell": 496}, "mean_difference": 0.0, "mean_absolute_difference_as_percent_of_the_mean_size": null, "mean_absolute_difference_in_changes_between_members_as_percent_of_their_mean_size": null}}}]}